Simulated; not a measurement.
{"series": "Thermal ALD on Ir(100) with O3", "what_changes": "the metal's precursor", "about": "These values are gathered from the members' own records, and the series may have further members that aren't given here. A pair of members is compared in the methods that have both. The methods disagree on it if two put it in opposite orders, each by more than any stated margin, and it's otherwise too close to tell if one is within that margin. Signs are counted likewise. A percentage is null where the mean size is within the margin. Agreement between methods doesn't show that they're right.", "quantities": [{"quantity": "the lowest temperature at which the film grows, limited or not, in K", "methods_and_checks": ["Our own mean-field simulations of thermal ALD on one face of the film, every 25 °C from 50 to 650 °C, with rate constants from plane-wave DFT: rev-vdW-DF2's structures and vibrations, and each functional's single points. Doses are 10 Pa of the precursor for 2 s and 100 Pa of each co-reactant for 10 s. optB88-vdW is close kin to rev-vdW-DF2, and RPBE has no dispersion, which can give a molecule a false barrier to landing. The model has only the film's own surface and buries free carbon only where a quantity says so, so it can miss the decomposition that ends a real window. It assumes that by-products never return, so that an uphill cycle can run, that a dose of Si or B limits itself, and that just one layer of a compound film can react in a cycle, and mixes freely. It also assumes that H and a co-reactant's own species don't crowd the precursor's, though in DFT's layers they do. Many windows rest on that, so a note gives rev-vdW-DF2's value with shared crowding where it differs. Each cycle has its own list of steps, whose choice can change a carbon-bearing precursor's growth hundreds of times, and decide whether there is any. A full layer can jam, since a step's products need their whole size in it, which can give a false lack of growth. Growth can be very sensitive to those sizes: making one residue 7% smaller cut one cycle's a hundredfold, and giving fragments that differ only in H their own sizes, in place of one, moved some onsets by over 200 K, in several functionals alike. Growth counts as the film's where it's near its composition, the precursor doesn't go on depositing with its residues, and no one foreign solid stays favoured, with over one atom a nm² of its foreign elements on the face, through all the doses (in unlimited growth, the precursor's) of the last cycle, or of most of the last ones where they swing. One usually is after some dose, so a real film may be impure. Growth doesn't count as self-limited where a longer dose of the precursor, or of a co-reactant with Al or Zn, was found to raise the deposit steeply, to several layers. All four functionals put every checked deposition from a halide, a carbonyl or RuO4 too far uphill, by about half of its enthalpy's mean size, so a lack of growth, or etching, may be false even where they agree. This model missed our pass mark against published processes (70% of each outcome right, and temperatures within 50 K, better than guessing their median and 75% in order). So did an earlier version, whose cases guided its changes. It ran at its own doses, on flat faces, and is fitted to no case, but wasn't built blind to any. Growth counted, self-limited or not, at any temperature that the paper tried, unless one foreign solid stayed favoured. The figures are rev-vdW-DF2's. Its new cases are too few for a pass. Of 6 processes that grew the metal, it grew it in 3, but all of those are just old cases with one more dose. In 6 that grew an oxide or a nitride, it grew no metal, but nothing else either. For 7 precursors, its temperatures of decomposition were a mean 219 K from the published ones (42% of the absolute temperature; +162 K with its sign), or 120 K (23%; +40 K) if their carbon can become graphite, against 85 K for guessing their median. Many of the published ones are only upper bounds, and one is disputed. On the old cases, which are no test of the changes, it grew the metal in 19 of the 24 that did (RPBE in 4, and rev-vdW-DF2 in 2 if every adsorbate crowds every other), and wrongly in 3 of the 11 that didn't. It was off by 78 K (16%; +58 K) in 18 lowest reported temperatures of growth, against 47 K for guessing, and by 267 K (50%; +255 K) in 8 of decomposition, or 126 K (24%; +37 K) with graphite, against 86 K. Temperatures outside 50 to 650 °C count as those ends, and without graphite 9 of the 15 precursors didn't decompose below 650 °C. Most of the processes that grew the metal burn the ligands of Ru, Rh or Ir, and none confirms the model's growth from a chloride, or of a silicide or an aluminide. The model also missed our pass mark on published processes for Co, Cu, Ni, Pt, W and four nitrides, with no silicide or aluminide among them. They were listed beforehand, but the model was then changed after runs on closely related cycles, and a few weren't calculated. In rev-vdW-DF2 it grew the metal in 13 of 15 that did (7 if every adsorbate crowds every other, and 4 in RPBE), though two of those were only a Cu precursor's own decomposition. The count stayed at 13 until more of nitrogen's steps were added, which made it 14, but that came after these results had been seen, so the gain is no test. It grew the metal in just 2 of 12 more that had been set aside as poorer tests. It grew a conducting nitride in 2 of 10 that did, and only from 450 °C. Of 28 that gave an oxide, another nitride or nothing, it wrongly grew the conductor in 11 (4 with that crowding), and nothing in 14. With O₂ or O₃ as the only co-reactant, all 12 processes of Co, Cu, Ni and W really gave oxides, but it gave the metal in 7. It was off by a mean 122 K (23% of the absolute temperature; +89 K with its sign) in 11 lowest reported temperatures of growth, most of all on the nitrides, against 79 K for guessing their median. In 11 temperatures of decomposition, many only bounds and none on Cu or Ni, it was off by 264 K (51%; +264 K), or 135 K (26%; +84 K) with graphite, against 66 K. Those figures count as 650 °C the 2 that didn't grow below that, and the 7 that didn't decompose (1 with graphite)."], "members": [{"member": "Ir(C2H4)2(acac)", "note": "None up to 923 K in RPBE. Perhaps lower in rev-vdW-DF2. With shared crowding, 523 K. At 200 °C rev-vdW-DF2 favours solid C after Ir(C2H4)2(acac), by 1.00 eV an atom; and IrO2 after O3, by 0.51 eV an atom. The model keeps such atoms on top, for another dose to remove, so a real film may be less pure, or that solid. As the precursor lands, a ligand already lets go of much of its hold on the metal, so its binding includes that, and its first barriers aren't those of the whole molecule. Whether a search finds such a form is partly chance, and can make similar precursors' binding differ by over 2 eV. The precursor's carbon has no sink in the model's main runs, so any that stays shuts the face, and limits the growth by assumption. A lack of deposition by the precursor alone, or a window's upper end, is therefore no sign that it's stable. In the other limit, if its carbon can also become graphite with no barrier, which may be too easy, the precursor alone first goes on depositing at 175 °C in rev-vdW-DF2. Only bare C atoms and chains become graphite, so any other fragments can jam the face, and delay that by over 100 K. IrO2 or IrO3 leaves as fast as its vapour pressure in the model allows at 325 to 650 °C in rev-vdW-DF2; 500 to 650 °C in r²SCAN+rVV10; 350 to 650 °C in optB88-vdW. That rate is an upper bound, and the pressure can be several powers of ten off, so any etching, onset or end of growth there is unsure. Up to 400 °C the film is etched as IrO3 in only some functionals (400 °C in rev-vdW-DF2; 50 to 400 °C in RPBE), so that may be their error. At 50 °C that gas's vapour pressure is about 1e-21 Pa in rev-vdW-DF2, 1e-30 Pa in r²SCAN+rVV10, 1e-22 Pa in optB88-vdW and 1e2 Pa in RPBE.", "rev-vdW-DF2": 323.0, "r²SCAN+rVV10": 373.0, "optB88-vdW": 348.0}, {"member": "Ir(C2H4)2Cp", "note": "None up to 923 K in RPBE. Perhaps lower in rev-vdW-DF2. With shared crowding, 623 K. The cycles already deposit from 348 K in r²SCAN+rVV10 (solid IrO2) and 323 K in optB88-vdW (solid IrO2), and only the favouring of that solid keeps this from counting. How much of it would form wasn't calculated. At 225 °C rev-vdW-DF2 favours solid C after Ir(C2H4)2Cp, by 0.68 eV an atom; and IrO2 after O3, by 0.49 eV an atom. The model keeps such atoms on top, for another dose to remove, so a real film may be less pure, or that solid. The precursor's carbon has no sink in the model's main runs, so any that stays shuts the face, and limits the growth by assumption. A lack of deposition by the precursor alone, or a window's upper end, is therefore no sign that it's stable. In the other limit, if its carbon can also become graphite with no barrier, which may be too easy, the precursor alone first goes on depositing at 250 °C in rev-vdW-DF2. Only bare C atoms and chains become graphite, so any other fragments can jam the face, and delay that by over 100 K. IrO2 or IrO3 leaves as fast as its vapour pressure in the model allows at 325 to 650 °C in rev-vdW-DF2; 500 to 650 °C in r²SCAN+rVV10; 350 to 650 °C in optB88-vdW. That rate is an upper bound, and the pressure can be several powers of ten off, so any etching, onset or end of growth there is unsure. Up to 400 °C the film is etched as IrO3 in only some functionals (400 °C in rev-vdW-DF2; 400 °C in optB88-vdW; 50 to 400 °C in RPBE), so that may be their error. At 50 °C that gas's vapour pressure is about 1e-21 Pa in rev-vdW-DF2, 1e-30 Pa in r²SCAN+rVV10, 1e-22 Pa in optB88-vdW and 1e2 Pa in RPBE.", "rev-vdW-DF2": 323.0, "r²SCAN+rVV10": 373.0, "optB88-vdW": 348.0}, {"member": "Ir(CH2CHCH2)(CO)3", "note": "None up to 923 K in RPBE. With shared crowding, 498 K. At 225 °C rev-vdW-DF2 favours solid C after Ir(CH2CHCH2)(CO)3, by 1.43 eV an atom; and IrO2 after O3, by 0.49 eV an atom. The model keeps such atoms on top, for another dose to remove, so a real film may be less pure, or that solid. As the precursor lands, a ligand already lets go of much of its hold on the metal, so its binding includes that, and its first barriers aren't those of the whole molecule. Whether a search finds such a form is partly chance, and can make similar precursors' binding differ by over 2 eV. The precursor's carbon has no sink in the model's main runs, so any that stays shuts the face, and limits the growth by assumption. A lack of deposition by the precursor alone, or a window's upper end, is therefore no sign that it's stable. In the other limit, if its carbon can also become graphite with no barrier, which may be too easy, the precursor alone first goes on depositing at 175 °C in rev-vdW-DF2. Only bare C atoms and chains become graphite, so any other fragments can jam the face, and delay that by over 100 K. IrO2 or IrO3 leaves as fast as its vapour pressure in the model allows at 325 to 650 °C in rev-vdW-DF2; 500 to 650 °C in r²SCAN+rVV10; 350 to 650 °C in optB88-vdW. That rate is an upper bound, and the pressure can be several powers of ten off, so any etching, onset or end of growth there is unsure. Up to 400 °C the film is etched as IrO3 in only some functionals (50 to 400 °C in RPBE), so that may be their error. At 50 °C that gas's vapour pressure is about 1e-21 Pa in rev-vdW-DF2, 1e-30 Pa in r²SCAN+rVV10, 1e-22 Pa in optB88-vdW and 1e2 Pa in RPBE.", "rev-vdW-DF2": 423.0, "r²SCAN+rVV10": 448.0, "optB88-vdW": 448.0}, {"member": "Ir(CH2CHCH2)3", "note": "None up to 923 K in RPBE. With shared crowding, none. The cycles already deposit from 423 K in r²SCAN+rVV10 (solid IrO2), and only the favouring of that solid keeps this from counting. How much of it would form wasn't calculated. At 250 °C rev-vdW-DF2 favours solid C after Ir(CH2CHCH2)3, by 0.52 eV an atom; and IrO2 after O3, by 0.47 eV an atom. The model keeps such atoms on top, for another dose to remove, so a real film may be less pure, or that solid. The precursor's carbon has no sink in the model's main runs, so any that stays shuts the face, and limits the growth by assumption. A lack of deposition by the precursor alone, or a window's upper end, is therefore no sign that it's stable. Only bare C atoms and chains become graphite, so any other fragments can jam the face, and delay that by over 100 K. IrO2 or IrO3 leaves as fast as its vapour pressure in the model allows at 325 to 650 °C in rev-vdW-DF2; 500 to 650 °C in r²SCAN+rVV10; 350 to 650 °C in optB88-vdW. That rate is an upper bound, and the pressure can be several powers of ten off, so any etching, onset or end of growth there is unsure. Up to 400 °C the film is etched as IrO3 in only some functionals (375 to 400 °C in rev-vdW-DF2; 400 °C in optB88-vdW; 50 to 400 °C in RPBE), so that may be their error. At 50 °C that gas's vapour pressure is about 1e-21 Pa in rev-vdW-DF2, 1e-30 Pa in r²SCAN+rVV10, 1e-22 Pa in optB88-vdW and 1e2 Pa in RPBE.", "rev-vdW-DF2": 398.0, "r²SCAN+rVV10": 448.0, "optB88-vdW": 398.0}, {"member": "Ir(CH2CHCHCH2)Cp", "note": "None up to 923 K in RPBE. Perhaps lower in rev-vdW-DF2. With shared crowding, 548 K. The cycles already deposit from 323 K in optB88-vdW (solid IrO2), and only the favouring of that solid keeps this from counting. How much of it would form wasn't calculated. At 250 °C rev-vdW-DF2 favours solid C after Ir(CH2CHCHCH2)Cp, by 0.91 eV an atom; and IrO2 after O3, by 0.47 eV an atom. The model keeps such atoms on top, for another dose to remove, so a real film may be less pure, or that solid. Its outcome depends on steps whose tops weren't found. The precursor's carbon has no sink in the model's main runs, so any that stays shuts the face, and limits the growth by assumption. A lack of deposition by the precursor alone, or a window's upper end, is therefore no sign that it's stable. In the other limit, if its carbon can also become graphite with no barrier, which may be too easy, the precursor alone first goes on depositing at 225 °C in rev-vdW-DF2. Only bare C atoms and chains become graphite, so any other fragments can jam the face, and delay that by over 100 K. IrO2 or IrO3 leaves as fast as its vapour pressure in the model allows at 325 to 650 °C in rev-vdW-DF2; 500 to 650 °C in r²SCAN+rVV10; 350 to 650 °C in optB88-vdW. That rate is an upper bound, and the pressure can be several powers of ten off, so any etching, onset or end of growth there is unsure. At 50 °C in optB88-vdW the cycles don't settle, but swing, and their mean is given. Such swings need the model's uniform layer, and may not be real. Up to 400 °C the film is etched as IrO3 in only some functionals (400 °C in rev-vdW-DF2; 50 to 400 °C in RPBE), so that may be their error. At 50 °C that gas's vapour pressure is about 1e-21 Pa in rev-vdW-DF2, 1e-30 Pa in r²SCAN+rVV10, 1e-22 Pa in optB88-vdW and 1e2 Pa in RPBE.", "rev-vdW-DF2": 323.0, "r²SCAN+rVV10": 348.0, "optB88-vdW": 373.0}, {"member": "Ir(EtCp)(chd)", "note": "None up to 923 K in RPBE. With shared crowding, none. The cycles already deposit from 348 K in rev-vdW-DF2 (solid IrO2) and 398 K in optB88-vdW (solid IrO2), and only the favouring of that solid keeps this from counting. How much of it would form wasn't calculated. At 225 °C rev-vdW-DF2 favours solid C after Ir(EtCp)(chd), by 0.38 eV an atom; and IrO2 after O3, by 0.49 eV an atom. The model keeps such atoms on top, for another dose to remove, so a real film may be less pure, or that solid. The precursor's carbon has no sink in the model's main runs, so any that stays shuts the face, and limits the growth by assumption. A lack of deposition by the precursor alone, or a window's upper end, is therefore no sign that it's stable. In the other limit, if its carbon can also become graphite with no barrier, which may be too easy, the precursor alone first goes on depositing at 300 °C in rev-vdW-DF2. Only bare C atoms and chains become graphite, so any other fragments can jam the face, and delay that by over 100 K. IrO2 or IrO3 leaves as fast as its vapour pressure in the model allows at 325 to 650 °C in rev-vdW-DF2; 500 to 650 °C in r²SCAN+rVV10; 350 to 650 °C in optB88-vdW. That rate is an upper bound, and the pressure can be several powers of ten off, so any etching, onset or end of growth there is unsure. Up to 400 °C the film is etched as IrO3 in only some functionals (400 °C in rev-vdW-DF2; 400 °C in optB88-vdW; 50 to 400 °C in RPBE), so that may be their error. At 50 °C that gas's vapour pressure is about 1e-21 Pa in rev-vdW-DF2, 1e-30 Pa in r²SCAN+rVV10, 1e-22 Pa in optB88-vdW and 1e2 Pa in RPBE.", "rev-vdW-DF2": 373.0, "r²SCAN+rVV10": 448.0, "optB88-vdW": 423.0}, {"member": "Ir(EtCp)(cod)", "note": "None up to 923 K in RPBE. With shared crowding, none. At 300 °C rev-vdW-DF2 favours solid C after Ir(EtCp)(cod), by 0.56 eV an atom; and IrO2 after O3, by 0.43 eV an atom. The model keeps such atoms on top, for another dose to remove, so a real film may be less pure, or that solid. The precursor's carbon has no sink in the model's main runs, so any that stays shuts the face, and limits the growth by assumption. A lack of deposition by the precursor alone, or a window's upper end, is therefore no sign that it's stable. In the other limit, if its carbon can also become graphite with no barrier, which may be too easy, the precursor alone first goes on depositing at 325 °C in rev-vdW-DF2. Only bare C atoms and chains become graphite, so any other fragments can jam the face, and delay that by over 100 K. IrO2 or IrO3 leaves as fast as its vapour pressure in the model allows at 325 to 650 °C in rev-vdW-DF2; 500 to 650 °C in r²SCAN+rVV10; 350 to 650 °C in optB88-vdW. That rate is an upper bound, and the pressure can be several powers of ten off, so any etching, onset or end of growth there is unsure. Up to 400 °C the film is etched as IrO3 in only some functionals (375 to 400 °C in rev-vdW-DF2; 400 °C in optB88-vdW; 50 to 400 °C in RPBE), so that may be their error. At 50 °C that gas's vapour pressure is about 1e-21 Pa in rev-vdW-DF2, 1e-30 Pa in r²SCAN+rVV10, 1e-22 Pa in optB88-vdW and 1e2 Pa in RPBE.", "rev-vdW-DF2": 498.0, "r²SCAN+rVV10": 548.0, "optB88-vdW": 523.0}, {"member": "Ir(MeCp)(chd)", "note": "None up to 923 K in RPBE. With shared crowding, none. The cycles already deposit from 423 K in optB88-vdW (solid IrO2), and only the favouring of that solid keeps this from counting. How much of it would form wasn't calculated. At 300 °C rev-vdW-DF2 favours solid C after Ir(MeCp)(chd), by 0.81 eV an atom; and IrO2 after O3, by 0.43 eV an atom. The model keeps such atoms on top, for another dose to remove, so a real film may be less pure, or that solid. Its outcome depends on steps whose tops weren't found. As the precursor lands, a ligand already lets go of much of its hold on the metal, so its binding includes that, and its first barriers aren't those of the whole molecule. Whether a search finds such a form is partly chance, and can make similar precursors' binding differ by over 2 eV. The precursor's carbon has no sink in the model's main runs, so any that stays shuts the face, and limits the growth by assumption. A lack of deposition by the precursor alone, or a window's upper end, is therefore no sign that it's stable. In the other limit, if its carbon can also become graphite with no barrier, which may be too easy, the precursor alone first goes on depositing at 325 °C in rev-vdW-DF2. Only bare C atoms and chains become graphite, so any other fragments can jam the face, and delay that by over 100 K. IrO2 or IrO3 leaves as fast as its vapour pressure in the model allows at 325 to 650 °C in rev-vdW-DF2; 500 to 650 °C in r²SCAN+rVV10; 350 to 650 °C in optB88-vdW. That rate is an upper bound, and the pressure can be several powers of ten off, so any etching, onset or end of growth there is unsure. At 175 °C in rev-vdW-DF2 the cycles don't settle, but swing, and their mean is given. Such swings need the model's uniform layer, and may not be real. Up to 400 °C the film is etched as IrO3 in only some functionals (400 °C in rev-vdW-DF2; 50 to 400 °C in RPBE), so that may be their error. At 50 °C that gas's vapour pressure is about 1e-21 Pa in rev-vdW-DF2, 1e-30 Pa in r²SCAN+rVV10, 1e-22 Pa in optB88-vdW and 1e2 Pa in RPBE.", "rev-vdW-DF2": 448.0, "r²SCAN+rVV10": 448.0, "optB88-vdW": 448.0}, {"member": "Ir(MeCp)(cod)", "note": "None up to 923 K in RPBE. With shared crowding, none. At 300 °C rev-vdW-DF2 favours solid C after Ir(MeCp)(cod), by 0.84 eV an atom; and IrO2 after O3, by 0.43 eV an atom. The model keeps such atoms on top, for another dose to remove, so a real film may be less pure, or that solid. The precursor's carbon has no sink in the model's main runs, so any that stays shuts the face, and limits the growth by assumption. A lack of deposition by the precursor alone, or a window's upper end, is therefore no sign that it's stable. In the other limit, if its carbon can also become graphite with no barrier, which may be too easy, the precursor alone first goes on depositing at 325 °C in rev-vdW-DF2. Only bare C atoms and chains become graphite, so any other fragments can jam the face, and delay that by over 100 K. IrO2 or IrO3 leaves as fast as its vapour pressure in the model allows at 325 to 650 °C in rev-vdW-DF2; 500 to 650 °C in r²SCAN+rVV10; 350 to 650 °C in optB88-vdW. That rate is an upper bound, and the pressure can be several powers of ten off, so any etching, onset or end of growth there is unsure. At 250 °C in r²SCAN+rVV10; 225 °C in optB88-vdW the cycles don't settle, but swing, and their mean is given. Such swings need the model's uniform layer, and may not be real. Up to 400 °C the film is etched as IrO3 in only some functionals (375 to 400 °C in rev-vdW-DF2; 400 °C in optB88-vdW; 50 to 400 °C in RPBE), so that may be their error. At 50 °C that gas's vapour pressure is about 1e-21 Pa in rev-vdW-DF2, 1e-30 Pa in r²SCAN+rVV10, 1e-22 Pa in optB88-vdW and 1e2 Pa in RPBE.", "rev-vdW-DF2": 498.0, "r²SCAN+rVV10": 523.0, "optB88-vdW": 498.0}, {"member": "Ir(acac)(CO)2", "note": "None up to 923 K in RPBE. Perhaps lower in rev-vdW-DF2 and optB88-vdW. With shared crowding, 573 K. At 225 °C rev-vdW-DF2 favours solid C after Ir(acac)(CO)2, by 1.21 eV an atom; and IrO2 after O3, by 0.49 eV an atom. The model keeps such atoms on top, for another dose to remove, so a real film may be less pure, or that solid. The precursor's carbon has no sink in the model's main runs, so any that stays shuts the face, and limits the growth by assumption. A lack of deposition by the precursor alone, or a window's upper end, is therefore no sign that it's stable. In the other limit, if its carbon can also become graphite with no barrier, which may be too easy, the precursor alone first goes on depositing at 175 °C in rev-vdW-DF2. Only bare C atoms and chains become graphite, so any other fragments can jam the face, and delay that by over 100 K. IrO2 or IrO3 leaves as fast as its vapour pressure in the model allows at 325 to 650 °C in rev-vdW-DF2; 500 to 650 °C in r²SCAN+rVV10; 350 to 650 °C in optB88-vdW. That rate is an upper bound, and the pressure can be several powers of ten off, so any etching, onset or end of growth there is unsure. Up to 400 °C the film is etched as IrO3 in only some functionals (400 °C in rev-vdW-DF2; 50 to 400 °C in RPBE), so that may be their error. At 50 °C that gas's vapour pressure is about 1e-21 Pa in rev-vdW-DF2, 1e-30 Pa in r²SCAN+rVV10, 1e-22 Pa in optB88-vdW and 1e2 Pa in RPBE.", "rev-vdW-DF2": 323.0, "r²SCAN+rVV10": 348.0, "optB88-vdW": 323.0}, {"member": "Ir(acac)3", "note": "None up to 923 K in RPBE. With shared crowding, none. At 225 °C rev-vdW-DF2 favours solid C after Ir(acac)3, by 0.59 eV an atom; and IrO2 after O3, by 0.49 eV an atom. The model keeps such atoms on top, for another dose to remove, so a real film may be less pure, or that solid. The precursor's carbon has no sink in the model's main runs, so any that stays shuts the face, and limits the growth by assumption. A lack of deposition by the precursor alone, or a window's upper end, is therefore no sign that it's stable. In the other limit, if its carbon can also become graphite with no barrier, which may be too easy, the precursor alone first goes on depositing at 250 °C in rev-vdW-DF2. Only bare C atoms and chains become graphite, so any other fragments can jam the face, and delay that by over 100 K. IrO2 or IrO3 leaves as fast as its vapour pressure in the model allows at 325 to 650 °C in rev-vdW-DF2; 500 to 650 °C in r²SCAN+rVV10; 350 to 650 °C in optB88-vdW. That rate is an upper bound, and the pressure can be several powers of ten off, so any etching, onset or end of growth there is unsure. Up to 400 °C the film is etched as IrO3 in only some functionals (375 to 400 °C in rev-vdW-DF2; 400 °C in optB88-vdW; 50 to 400 °C in RPBE), so that may be their error. At 50 °C that gas's vapour pressure is about 1e-21 Pa in rev-vdW-DF2, 1e-30 Pa in r²SCAN+rVV10, 1e-22 Pa in optB88-vdW and 1e2 Pa in RPBE. Near or below the simulated amounts of C*, DFT's layers rebuild the face or react, so their saturation is unsure, and a real face may go on reacting.", "rev-vdW-DF2": 348.0, "r²SCAN+rVV10": 398.0, "optB88-vdW": 348.0}, {"member": "Ir(cod)Cp", "note": "None up to 923 K in RPBE. With shared crowding, none. At 300 °C rev-vdW-DF2 favours solid C after Ir(cod)Cp, by 0.90 eV an atom; and IrO2 after O3, by 0.43 eV an atom. The model keeps such atoms on top, for another dose to remove, so a real film may be less pure, or that solid. The precursor's carbon has no sink in the model's main runs, so any that stays shuts the face, and limits the growth by assumption. A lack of deposition by the precursor alone, or a window's upper end, is therefore no sign that it's stable. In the other limit, if its carbon can also become graphite with no barrier, which may be too easy, the precursor alone first goes on depositing at 300 °C in rev-vdW-DF2. Only bare C atoms and chains become graphite, so any other fragments can jam the face, and delay that by over 100 K. IrO2 or IrO3 leaves as fast as its vapour pressure in the model allows at 325 to 650 °C in rev-vdW-DF2; 500 to 650 °C in r²SCAN+rVV10; 350 to 650 °C in optB88-vdW. That rate is an upper bound, and the pressure can be several powers of ten off, so any etching, onset or end of growth there is unsure. At 250 °C in r²SCAN+rVV10 the cycles don't settle, but swing, and their mean is given. Such swings need the model's uniform layer, and may not be real. Up to 400 °C the film is etched as IrO3 in only some functionals (400 °C in rev-vdW-DF2; 400 °C in optB88-vdW; 50 to 400 °C in RPBE), so that may be their error. At 50 °C that gas's vapour pressure is about 1e-21 Pa in rev-vdW-DF2, 1e-30 Pa in r²SCAN+rVV10, 1e-22 Pa in optB88-vdW and 1e2 Pa in RPBE.", "rev-vdW-DF2": 498.0, "r²SCAN+rVV10": 523.0, "optB88-vdW": 523.0}, {"member": "Ir(hfac)(CO)2", "note": "None up to 923 K in rev-vdW-DF2, r²SCAN+rVV10, optB88-vdW and RPBE. The precursor's carbon has no sink in the model's main runs, so any that stays shuts the face, and limits the growth by assumption. A lack of deposition by the precursor alone, or a window's upper end, is therefore no sign that it's stable. In the other limit, if its carbon can also become graphite with no barrier, which may be too easy, the precursor alone still stops up to 650 °C in rev-vdW-DF2. Other residues, or fragments that don't reach bare C, can still shut the face, so that is no sign of stability either. IrO2 or IrO3 leaves as fast as its vapour pressure in the model allows at 325 to 650 °C in rev-vdW-DF2; 500 to 650 °C in r²SCAN+rVV10; 350 to 650 °C in optB88-vdW. That rate is an upper bound, and the pressure can be several powers of ten off, so any etching, onset or end of growth there is unsure. Up to 400 °C the film is etched as IrO3 in only some functionals (350 to 400 °C in rev-vdW-DF2; 375 to 400 °C in optB88-vdW; 50 to 400 °C in RPBE), so that may be their error. At 50 °C that gas's vapour pressure is about 1e-21 Pa in rev-vdW-DF2, 1e-30 Pa in r²SCAN+rVV10, 1e-22 Pa in optB88-vdW and 1e2 Pa in RPBE."}, {"member": "IrCp(CO)2", "note": "None up to 923 K in RPBE. With shared crowding, none. The cycles already deposit from 323 K in rev-vdW-DF2 (solid IrO2), and only the favouring of that solid keeps this from counting. How much of it would form wasn't calculated. At 225 °C rev-vdW-DF2 favours solid C after IrCp(CO)2, by 1.08 eV an atom; and IrO2 after O3, by 0.49 eV an atom. The model keeps such atoms on top, for another dose to remove, so a real film may be less pure, or that solid. As the precursor lands, a ligand already lets go of much of its hold on the metal, so its binding includes that, and its first barriers aren't those of the whole molecule. Whether a search finds such a form is partly chance, and can make similar precursors' binding differ by over 2 eV. The precursor's carbon has no sink in the model's main runs, so any that stays shuts the face, and limits the growth by assumption. A lack of deposition by the precursor alone, or a window's upper end, is therefore no sign that it's stable. In the other limit, if its carbon can also become graphite with no barrier, which may be too easy, the precursor alone first goes on depositing at 250 °C in rev-vdW-DF2. Only bare C atoms and chains become graphite, so any other fragments can jam the face, and delay that by over 100 K. IrO2 or IrO3 leaves as fast as its vapour pressure in the model allows at 325 to 650 °C in rev-vdW-DF2; 500 to 650 °C in r²SCAN+rVV10; 350 to 650 °C in optB88-vdW. That rate is an upper bound, and the pressure can be several powers of ten off, so any etching, onset or end of growth there is unsure. Up to 400 °C the film is etched as IrO3 in only some functionals (400 °C in rev-vdW-DF2; 50 to 400 °C in RPBE), so that may be their error. At 50 °C that gas's vapour pressure is about 1e-21 Pa in rev-vdW-DF2, 1e-30 Pa in r²SCAN+rVV10, 1e-22 Pa in optB88-vdW and 1e2 Pa in RPBE.", "rev-vdW-DF2": 348.0, "r²SCAN+rVV10": 373.0, "optB88-vdW": 348.0}], "agreement": {"margin": 25.0, "all methods": {"on_each_member's_sign": {"agree": 13, "disagree": 0}, "on_each_pair's_order": {"agree": 51, "disagree": 0, "too_close_to_tell": 27}}, "r²SCAN+rVV10 against rev-vdW-DF2": {"on_each_member's_sign": {"agree": 13, "disagree": 0}, "on_each_pair's_order": {"agree": 52, "disagree": 0, "too_close_to_tell": 26}, "mean_difference": 36.5, "mean_absolute_difference_as_percent_of_the_mean_size": 9.3, "mean_absolute_difference_in_changes_between_members_as_percent_of_their_mean_size": 25.8}, "optB88-vdW against rev-vdW-DF2": {"on_each_member's_sign": {"agree": 13, "disagree": 0}, "on_each_pair's_order": {"agree": 52, "disagree": 0, "too_close_to_tell": 26}, "mean_difference": 17.3, "mean_absolute_difference_as_percent_of_the_mean_size": 4.4, "mean_absolute_difference_in_changes_between_members_as_percent_of_their_mean_size": 25.0}}}, {"quantity": "the lowest temperature at which the precursor by itself goes on depositing its metal, or a carbide, nitride, oxide or phosphide of it, in K", "methods_and_checks": ["Our own mean-field simulations of thermal ALD on one face of the film, every 25 °C from 50 to 650 °C, with rate constants from plane-wave DFT: rev-vdW-DF2's structures and vibrations, and each functional's single points. Doses are 10 Pa of the precursor for 2 s and 100 Pa of each co-reactant for 10 s. optB88-vdW is close kin to rev-vdW-DF2, and RPBE has no dispersion, which can give a molecule a false barrier to landing. The model has only the film's own surface and buries free carbon only where a quantity says so, so it can miss the decomposition that ends a real window. It assumes that by-products never return, so that an uphill cycle can run, that a dose of Si or B limits itself, and that just one layer of a compound film can react in a cycle, and mixes freely. It also assumes that H and a co-reactant's own species don't crowd the precursor's, though in DFT's layers they do. Many windows rest on that, so a note gives rev-vdW-DF2's value with shared crowding where it differs. Each cycle has its own list of steps, whose choice can change a carbon-bearing precursor's growth hundreds of times, and decide whether there is any. A full layer can jam, since a step's products need their whole size in it, which can give a false lack of growth. Growth can be very sensitive to those sizes: making one residue 7% smaller cut one cycle's a hundredfold, and giving fragments that differ only in H their own sizes, in place of one, moved some onsets by over 200 K, in several functionals alike. Growth counts as the film's where it's near its composition, the precursor doesn't go on depositing with its residues, and no one foreign solid stays favoured, with over one atom a nm² of its foreign elements on the face, through all the doses (in unlimited growth, the precursor's) of the last cycle, or of most of the last ones where they swing. One usually is after some dose, so a real film may be impure. Growth doesn't count as self-limited where a longer dose of the precursor, or of a co-reactant with Al or Zn, was found to raise the deposit steeply, to several layers. All four functionals put every checked deposition from a halide, a carbonyl or RuO4 too far uphill, by about half of its enthalpy's mean size, so a lack of growth, or etching, may be false even where they agree. This model missed our pass mark against published processes (70% of each outcome right, and temperatures within 50 K, better than guessing their median and 75% in order). So did an earlier version, whose cases guided its changes. It ran at its own doses, on flat faces, and is fitted to no case, but wasn't built blind to any. Growth counted, self-limited or not, at any temperature that the paper tried, unless one foreign solid stayed favoured. The figures are rev-vdW-DF2's. Its new cases are too few for a pass. Of 6 processes that grew the metal, it grew it in 3, but all of those are just old cases with one more dose. In 6 that grew an oxide or a nitride, it grew no metal, but nothing else either. For 7 precursors, its temperatures of decomposition were a mean 219 K from the published ones (42% of the absolute temperature; +162 K with its sign), or 120 K (23%; +40 K) if their carbon can become graphite, against 85 K for guessing their median. Many of the published ones are only upper bounds, and one is disputed. On the old cases, which are no test of the changes, it grew the metal in 19 of the 24 that did (RPBE in 4, and rev-vdW-DF2 in 2 if every adsorbate crowds every other), and wrongly in 3 of the 11 that didn't. It was off by 78 K (16%; +58 K) in 18 lowest reported temperatures of growth, against 47 K for guessing, and by 267 K (50%; +255 K) in 8 of decomposition, or 126 K (24%; +37 K) with graphite, against 86 K. Temperatures outside 50 to 650 °C count as those ends, and without graphite 9 of the 15 precursors didn't decompose below 650 °C. Most of the processes that grew the metal burn the ligands of Ru, Rh or Ir, and none confirms the model's growth from a chloride, or of a silicide or an aluminide. The model also missed our pass mark on published processes for Co, Cu, Ni, Pt, W and four nitrides, with no silicide or aluminide among them. They were listed beforehand, but the model was then changed after runs on closely related cycles, and a few weren't calculated. In rev-vdW-DF2 it grew the metal in 13 of 15 that did (7 if every adsorbate crowds every other, and 4 in RPBE), though two of those were only a Cu precursor's own decomposition. The count stayed at 13 until more of nitrogen's steps were added, which made it 14, but that came after these results had been seen, so the gain is no test. It grew the metal in just 2 of 12 more that had been set aside as poorer tests. It grew a conducting nitride in 2 of 10 that did, and only from 450 °C. Of 28 that gave an oxide, another nitride or nothing, it wrongly grew the conductor in 11 (4 with that crowding), and nothing in 14. With O₂ or O₃ as the only co-reactant, all 12 processes of Co, Cu, Ni and W really gave oxides, but it gave the metal in 7. It was off by a mean 122 K (23% of the absolute temperature; +89 K with its sign) in 11 lowest reported temperatures of growth, most of all on the nitrides, against 79 K for guessing their median. In 11 temperatures of decomposition, many only bounds and none on Cu or Ni, it was off by 264 K (51%; +264 K), or 135 K (26%; +84 K) with graphite, against 66 K. Those figures count as 650 °C the 2 that didn't grow below that, and the 7 that didn't decompose (1 with graphite)."], "members": [{"member": "Ir(C2H4)2(acac)", "note": "No temperature can be given in rev-vdW-DF2, r²SCAN+rVV10, optB88-vdW and RPBE. As the precursor lands, a ligand already lets go of much of its hold on the metal, so its binding includes that, and its first barriers aren't those of the whole molecule. Whether a search finds such a form is partly chance, and can make similar precursors' binding differ by over 2 eV. The precursor's carbon has no sink in the model's main runs, so any that stays shuts the face, and limits the growth by assumption. A lack of deposition by the precursor alone, or a window's upper end, is therefore no sign that it's stable. In the other limit, if its carbon can also become graphite with no barrier, which may be too easy, the precursor alone first goes on depositing at 175 °C in rev-vdW-DF2. Only bare C atoms and chains become graphite, so any other fragments can jam the face, and delay that by over 100 K."}, {"member": "Ir(C2H4)2Cp", "note": "No temperature can be given in rev-vdW-DF2, r²SCAN+rVV10, optB88-vdW and RPBE. The precursor's carbon has no sink in the model's main runs, so any that stays shuts the face, and limits the growth by assumption. A lack of deposition by the precursor alone, or a window's upper end, is therefore no sign that it's stable. In the other limit, if its carbon can also become graphite with no barrier, which may be too easy, the precursor alone first goes on depositing at 250 °C in rev-vdW-DF2. Only bare C atoms and chains become graphite, so any other fragments can jam the face, and delay that by over 100 K."}, {"member": "Ir(CH2CHCH2)(CO)3", "note": "No temperature can be given in RPBE. As the precursor lands, a ligand already lets go of much of its hold on the metal, so its binding includes that, and its first barriers aren't those of the whole molecule. Whether a search finds such a form is partly chance, and can make similar precursors' binding differ by over 2 eV. The precursor's carbon has no sink in the model's main runs, so any that stays shuts the face, and limits the growth by assumption. A lack of deposition by the precursor alone, or a window's upper end, is therefore no sign that it's stable. In the other limit, if its carbon can also become graphite with no barrier, which may be too easy, the precursor alone first goes on depositing at 175 °C in rev-vdW-DF2. Only bare C atoms and chains become graphite, so any other fragments can jam the face, and delay that by over 100 K.", "rev-vdW-DF2": 523.0, "r²SCAN+rVV10": 548.0, "optB88-vdW": 473.0}, {"member": "Ir(CH2CHCH2)3", "note": "No temperature can be given in rev-vdW-DF2, r²SCAN+rVV10, optB88-vdW and RPBE. The precursor's carbon has no sink in the model's main runs, so any that stays shuts the face, and limits the growth by assumption. A lack of deposition by the precursor alone, or a window's upper end, is therefore no sign that it's stable. Only bare C atoms and chains become graphite, so any other fragments can jam the face, and delay that by over 100 K."}, {"member": "Ir(CH2CHCHCH2)Cp", "note": "No temperature can be given in rev-vdW-DF2, r²SCAN+rVV10 and RPBE. With shared crowding, 798 K. Its outcome depends on steps whose tops weren't found. The precursor's carbon has no sink in the model's main runs, so any that stays shuts the face, and limits the growth by assumption. A lack of deposition by the precursor alone, or a window's upper end, is therefore no sign that it's stable. In the other limit, if its carbon can also become graphite with no barrier, which may be too easy, the precursor alone first goes on depositing at 225 °C in rev-vdW-DF2. Only bare C atoms and chains become graphite, so any other fragments can jam the face, and delay that by over 100 K.", "optB88-vdW": 698.0}, {"member": "Ir(EtCp)(chd)", "note": "No temperature can be given in rev-vdW-DF2, r²SCAN+rVV10, optB88-vdW and RPBE. The precursor's carbon has no sink in the model's main runs, so any that stays shuts the face, and limits the growth by assumption. A lack of deposition by the precursor alone, or a window's upper end, is therefore no sign that it's stable. In the other limit, if its carbon can also become graphite with no barrier, which may be too easy, the precursor alone first goes on depositing at 300 °C in rev-vdW-DF2. Only bare C atoms and chains become graphite, so any other fragments can jam the face, and delay that by over 100 K."}, {"member": "Ir(EtCp)(cod)", "note": "No temperature can be given in rev-vdW-DF2, r²SCAN+rVV10, optB88-vdW and RPBE. The precursor's carbon has no sink in the model's main runs, so any that stays shuts the face, and limits the growth by assumption. A lack of deposition by the precursor alone, or a window's upper end, is therefore no sign that it's stable. In the other limit, if its carbon can also become graphite with no barrier, which may be too easy, the precursor alone first goes on depositing at 325 °C in rev-vdW-DF2. Only bare C atoms and chains become graphite, so any other fragments can jam the face, and delay that by over 100 K."}, {"member": "Ir(MeCp)(chd)", "note": "No temperature can be given in rev-vdW-DF2, r²SCAN+rVV10 and RPBE. With shared crowding, 898 K. Its outcome depends on steps whose tops weren't found. As the precursor lands, a ligand already lets go of much of its hold on the metal, so its binding includes that, and its first barriers aren't those of the whole molecule. Whether a search finds such a form is partly chance, and can make similar precursors' binding differ by over 2 eV. The precursor's carbon has no sink in the model's main runs, so any that stays shuts the face, and limits the growth by assumption. A lack of deposition by the precursor alone, or a window's upper end, is therefore no sign that it's stable. In the other limit, if its carbon can also become graphite with no barrier, which may be too easy, the precursor alone first goes on depositing at 325 °C in rev-vdW-DF2. Only bare C atoms and chains become graphite, so any other fragments can jam the face, and delay that by over 100 K.", "optB88-vdW": 798.0}, {"member": "Ir(MeCp)(cod)", "note": "No temperature can be given in rev-vdW-DF2, r²SCAN+rVV10, optB88-vdW and RPBE. The precursor's carbon has no sink in the model's main runs, so any that stays shuts the face, and limits the growth by assumption. A lack of deposition by the precursor alone, or a window's upper end, is therefore no sign that it's stable. In the other limit, if its carbon can also become graphite with no barrier, which may be too easy, the precursor alone first goes on depositing at 325 °C in rev-vdW-DF2. Only bare C atoms and chains become graphite, so any other fragments can jam the face, and delay that by over 100 K."}, {"member": "Ir(acac)(CO)2", "note": "No temperature can be given in rev-vdW-DF2, r²SCAN+rVV10, optB88-vdW and RPBE. The precursor's carbon has no sink in the model's main runs, so any that stays shuts the face, and limits the growth by assumption. A lack of deposition by the precursor alone, or a window's upper end, is therefore no sign that it's stable. In the other limit, if its carbon can also become graphite with no barrier, which may be too easy, the precursor alone first goes on depositing at 175 °C in rev-vdW-DF2. Only bare C atoms and chains become graphite, so any other fragments can jam the face, and delay that by over 100 K."}, {"member": "Ir(acac)3", "note": "No temperature can be given in rev-vdW-DF2, r²SCAN+rVV10, optB88-vdW and RPBE. The precursor's carbon has no sink in the model's main runs, so any that stays shuts the face, and limits the growth by assumption. A lack of deposition by the precursor alone, or a window's upper end, is therefore no sign that it's stable. In the other limit, if its carbon can also become graphite with no barrier, which may be too easy, the precursor alone first goes on depositing at 250 °C in rev-vdW-DF2. Only bare C atoms and chains become graphite, so any other fragments can jam the face, and delay that by over 100 K. Near or below the simulated amounts of C*, DFT's layers rebuild the face or react, so their saturation is unsure, and a real face may go on reacting."}, {"member": "Ir(cod)Cp", "note": "No temperature can be given in rev-vdW-DF2, r²SCAN+rVV10, optB88-vdW and RPBE. The precursor's carbon has no sink in the model's main runs, so any that stays shuts the face, and limits the growth by assumption. A lack of deposition by the precursor alone, or a window's upper end, is therefore no sign that it's stable. In the other limit, if its carbon can also become graphite with no barrier, which may be too easy, the precursor alone first goes on depositing at 300 °C in rev-vdW-DF2. Only bare C atoms and chains become graphite, so any other fragments can jam the face, and delay that by over 100 K."}, {"member": "Ir(hfac)(CO)2", "note": "No temperature can be given in rev-vdW-DF2, r²SCAN+rVV10, optB88-vdW and RPBE. The precursor's carbon has no sink in the model's main runs, so any that stays shuts the face, and limits the growth by assumption. A lack of deposition by the precursor alone, or a window's upper end, is therefore no sign that it's stable. In the other limit, if its carbon can also become graphite with no barrier, which may be too easy, the precursor alone still stops up to 650 °C in rev-vdW-DF2. Other residues, or fragments that don't reach bare C, can still shut the face, so that is no sign of stability either."}, {"member": "IrCp(CO)2", "note": "No temperature can be given in rev-vdW-DF2 and RPBE. With shared crowding, 798 K. As the precursor lands, a ligand already lets go of much of its hold on the metal, so its binding includes that, and its first barriers aren't those of the whole molecule. Whether a search finds such a form is partly chance, and can make similar precursors' binding differ by over 2 eV. The precursor's carbon has no sink in the model's main runs, so any that stays shuts the face, and limits the growth by assumption. A lack of deposition by the precursor alone, or a window's upper end, is therefore no sign that it's stable. In the other limit, if its carbon can also become graphite with no barrier, which may be too easy, the precursor alone first goes on depositing at 250 °C in rev-vdW-DF2. Only bare C atoms and chains become graphite, so any other fragments can jam the face, and delay that by over 100 K.", "r²SCAN+rVV10": 848.0, "optB88-vdW": 773.0}], "agreement": {"margin": 25.0, "all methods": {"on_each_member's_sign": {"agree": 2, "disagree": 0}, "on_each_pair's_order": {"agree": 1, "disagree": 0}}, "r²SCAN+rVV10 against optB88-vdW": {"on_each_member's_sign": {"agree": 2, "disagree": 0}, "on_each_pair's_order": {"agree": 1, "disagree": 0}, "mean_absolute_difference_as_percent_of_the_mean_size": 12.0, "mean_absolute_difference_in_changes_between_members_as_percent_of_their_mean_size": 0.0}}}, {"quantity": "the lowest temperature at which one dose of the precursor by itself leaves a C atom a nm² in broken ligands, in K", "methods_and_checks": ["Our own mean-field simulations of thermal ALD on one face of the film, every 25 °C from 50 to 650 °C, with rate constants from plane-wave DFT: rev-vdW-DF2's structures and vibrations, and each functional's single points. Doses are 10 Pa of the precursor for 2 s and 100 Pa of each co-reactant for 10 s. optB88-vdW is close kin to rev-vdW-DF2, and RPBE has no dispersion, which can give a molecule a false barrier to landing. The model has only the film's own surface and buries free carbon only where a quantity says so, so it can miss the decomposition that ends a real window. It assumes that by-products never return, so that an uphill cycle can run, that a dose of Si or B limits itself, and that just one layer of a compound film can react in a cycle, and mixes freely. It also assumes that H and a co-reactant's own species don't crowd the precursor's, though in DFT's layers they do. Many windows rest on that, so a note gives rev-vdW-DF2's value with shared crowding where it differs. Each cycle has its own list of steps, whose choice can change a carbon-bearing precursor's growth hundreds of times, and decide whether there is any. A full layer can jam, since a step's products need their whole size in it, which can give a false lack of growth. Growth can be very sensitive to those sizes: making one residue 7% smaller cut one cycle's a hundredfold, and giving fragments that differ only in H their own sizes, in place of one, moved some onsets by over 200 K, in several functionals alike. Growth counts as the film's where it's near its composition, the precursor doesn't go on depositing with its residues, and no one foreign solid stays favoured, with over one atom a nm² of its foreign elements on the face, through all the doses (in unlimited growth, the precursor's) of the last cycle, or of most of the last ones where they swing. One usually is after some dose, so a real film may be impure. Growth doesn't count as self-limited where a longer dose of the precursor, or of a co-reactant with Al or Zn, was found to raise the deposit steeply, to several layers. All four functionals put every checked deposition from a halide, a carbonyl or RuO4 too far uphill, by about half of its enthalpy's mean size, so a lack of growth, or etching, may be false even where they agree. This model missed our pass mark against published processes (70% of each outcome right, and temperatures within 50 K, better than guessing their median and 75% in order). So did an earlier version, whose cases guided its changes. It ran at its own doses, on flat faces, and is fitted to no case, but wasn't built blind to any. Growth counted, self-limited or not, at any temperature that the paper tried, unless one foreign solid stayed favoured. The figures are rev-vdW-DF2's. Its new cases are too few for a pass. Of 6 processes that grew the metal, it grew it in 3, but all of those are just old cases with one more dose. In 6 that grew an oxide or a nitride, it grew no metal, but nothing else either. For 7 precursors, its temperatures of decomposition were a mean 219 K from the published ones (42% of the absolute temperature; +162 K with its sign), or 120 K (23%; +40 K) if their carbon can become graphite, against 85 K for guessing their median. Many of the published ones are only upper bounds, and one is disputed. On the old cases, which are no test of the changes, it grew the metal in 19 of the 24 that did (RPBE in 4, and rev-vdW-DF2 in 2 if every adsorbate crowds every other), and wrongly in 3 of the 11 that didn't. It was off by 78 K (16%; +58 K) in 18 lowest reported temperatures of growth, against 47 K for guessing, and by 267 K (50%; +255 K) in 8 of decomposition, or 126 K (24%; +37 K) with graphite, against 86 K. Temperatures outside 50 to 650 °C count as those ends, and without graphite 9 of the 15 precursors didn't decompose below 650 °C. Most of the processes that grew the metal burn the ligands of Ru, Rh or Ir, and none confirms the model's growth from a chloride, or of a silicide or an aluminide. The model also missed our pass mark on published processes for Co, Cu, Ni, Pt, W and four nitrides, with no silicide or aluminide among them. They were listed beforehand, but the model was then changed after runs on closely related cycles, and a few weren't calculated. In rev-vdW-DF2 it grew the metal in 13 of 15 that did (7 if every adsorbate crowds every other, and 4 in RPBE), though two of those were only a Cu precursor's own decomposition. The count stayed at 13 until more of nitrogen's steps were added, which made it 14, but that came after these results had been seen, so the gain is no test. It grew the metal in just 2 of 12 more that had been set aside as poorer tests. It grew a conducting nitride in 2 of 10 that did, and only from 450 °C. Of 28 that gave an oxide, another nitride or nothing, it wrongly grew the conductor in 11 (4 with that crowding), and nothing in 14. With O₂ or O₃ as the only co-reactant, all 12 processes of Co, Cu, Ni and W really gave oxides, but it gave the metal in 7. It was off by a mean 122 K (23% of the absolute temperature; +89 K with its sign) in 11 lowest reported temperatures of growth, most of all on the nitrides, against 79 K for guessing their median. In 11 temperatures of decomposition, many only bounds and none on Cu or Ni, it was off by 264 K (51%; +264 K), or 135 K (26%; +84 K) with graphite, against 66 K. Those figures count as 650 °C the 2 that didn't grow below that, and the 7 that didn't decompose (1 with graphite)."], "members": [{"member": "Ir(C2H4)2(acac)", "note": "Perhaps lower in rev-vdW-DF2, r²SCAN+rVV10, optB88-vdW and RPBE. As the precursor lands, a ligand already lets go of much of its hold on the metal, so its binding includes that, and its first barriers aren't those of the whole molecule. Whether a search finds such a form is partly chance, and can make similar precursors' binding differ by over 2 eV. The precursor's carbon has no sink in the model's main runs, so any that stays shuts the face, and limits the growth by assumption. A lack of deposition by the precursor alone, or a window's upper end, is therefore no sign that it's stable. In the other limit, if its carbon can also become graphite with no barrier, which may be too easy, the precursor alone first goes on depositing at 175 °C in rev-vdW-DF2. Only bare C atoms and chains become graphite, so any other fragments can jam the face, and delay that by over 100 K.", "rev-vdW-DF2": 323.0, "r²SCAN+rVV10": 323.0, "optB88-vdW": 323.0, "RPBE": 323.0}, {"member": "Ir(C2H4)2Cp", "note": "None up to 923 K in RPBE. Perhaps lower in rev-vdW-DF2, r²SCAN+rVV10 and optB88-vdW. The precursor's carbon has no sink in the model's main runs, so any that stays shuts the face, and limits the growth by assumption. A lack of deposition by the precursor alone, or a window's upper end, is therefore no sign that it's stable. In the other limit, if its carbon can also become graphite with no barrier, which may be too easy, the precursor alone first goes on depositing at 250 °C in rev-vdW-DF2. Only bare C atoms and chains become graphite, so any other fragments can jam the face, and delay that by over 100 K.", "rev-vdW-DF2": 323.0, "r²SCAN+rVV10": 323.0, "optB88-vdW": 323.0}, {"member": "Ir(CH2CHCH2)(CO)3", "note": "Perhaps lower in rev-vdW-DF2, r²SCAN+rVV10, optB88-vdW and RPBE. As the precursor lands, a ligand already lets go of much of its hold on the metal, so its binding includes that, and its first barriers aren't those of the whole molecule. Whether a search finds such a form is partly chance, and can make similar precursors' binding differ by over 2 eV. The precursor's carbon has no sink in the model's main runs, so any that stays shuts the face, and limits the growth by assumption. A lack of deposition by the precursor alone, or a window's upper end, is therefore no sign that it's stable. In the other limit, if its carbon can also become graphite with no barrier, which may be too easy, the precursor alone first goes on depositing at 175 °C in rev-vdW-DF2. Only bare C atoms and chains become graphite, so any other fragments can jam the face, and delay that by over 100 K.", "rev-vdW-DF2": 323.0, "r²SCAN+rVV10": 323.0, "optB88-vdW": 323.0, "RPBE": 323.0}, {"member": "Ir(CH2CHCH2)3", "note": "Perhaps lower in rev-vdW-DF2, r²SCAN+rVV10 and optB88-vdW. The precursor's carbon has no sink in the model's main runs, so any that stays shuts the face, and limits the growth by assumption. A lack of deposition by the precursor alone, or a window's upper end, is therefore no sign that it's stable. Only bare C atoms and chains become graphite, so any other fragments can jam the face, and delay that by over 100 K.", "rev-vdW-DF2": 323.0, "r²SCAN+rVV10": 323.0, "optB88-vdW": 323.0, "RPBE": 698.0}, {"member": "Ir(CH2CHCHCH2)Cp", "note": "None up to 923 K in RPBE. Perhaps lower in rev-vdW-DF2, r²SCAN+rVV10 and optB88-vdW. Its outcome depends on steps whose tops weren't found. The precursor's carbon has no sink in the model's main runs, so any that stays shuts the face, and limits the growth by assumption. A lack of deposition by the precursor alone, or a window's upper end, is therefore no sign that it's stable. In the other limit, if its carbon can also become graphite with no barrier, which may be too easy, the precursor alone first goes on depositing at 225 °C in rev-vdW-DF2. Only bare C atoms and chains become graphite, so any other fragments can jam the face, and delay that by over 100 K.", "rev-vdW-DF2": 323.0, "r²SCAN+rVV10": 323.0, "optB88-vdW": 323.0}, {"member": "Ir(EtCp)(chd)", "note": "None up to 923 K in RPBE. Perhaps lower in rev-vdW-DF2, r²SCAN+rVV10 and optB88-vdW. The precursor's carbon has no sink in the model's main runs, so any that stays shuts the face, and limits the growth by assumption. A lack of deposition by the precursor alone, or a window's upper end, is therefore no sign that it's stable. In the other limit, if its carbon can also become graphite with no barrier, which may be too easy, the precursor alone first goes on depositing at 300 °C in rev-vdW-DF2. Only bare C atoms and chains become graphite, so any other fragments can jam the face, and delay that by over 100 K.", "rev-vdW-DF2": 323.0, "r²SCAN+rVV10": 323.0, "optB88-vdW": 323.0}, {"member": "Ir(EtCp)(cod)", "note": "None up to 923 K in RPBE. Perhaps lower in rev-vdW-DF2, r²SCAN+rVV10 and optB88-vdW. The precursor's carbon has no sink in the model's main runs, so any that stays shuts the face, and limits the growth by assumption. A lack of deposition by the precursor alone, or a window's upper end, is therefore no sign that it's stable. In the other limit, if its carbon can also become graphite with no barrier, which may be too easy, the precursor alone first goes on depositing at 325 °C in rev-vdW-DF2. Only bare C atoms and chains become graphite, so any other fragments can jam the face, and delay that by over 100 K.", "rev-vdW-DF2": 323.0, "r²SCAN+rVV10": 323.0, "optB88-vdW": 323.0}, {"member": "Ir(MeCp)(chd)", "note": "Perhaps lower in rev-vdW-DF2, r²SCAN+rVV10, optB88-vdW and RPBE. Its outcome depends on steps whose tops weren't found. As the precursor lands, a ligand already lets go of much of its hold on the metal, so its binding includes that, and its first barriers aren't those of the whole molecule. Whether a search finds such a form is partly chance, and can make similar precursors' binding differ by over 2 eV. The precursor's carbon has no sink in the model's main runs, so any that stays shuts the face, and limits the growth by assumption. A lack of deposition by the precursor alone, or a window's upper end, is therefore no sign that it's stable. In the other limit, if its carbon can also become graphite with no barrier, which may be too easy, the precursor alone first goes on depositing at 325 °C in rev-vdW-DF2. Only bare C atoms and chains become graphite, so any other fragments can jam the face, and delay that by over 100 K.", "rev-vdW-DF2": 323.0, "r²SCAN+rVV10": 323.0, "optB88-vdW": 323.0, "RPBE": 323.0}, {"member": "Ir(MeCp)(cod)", "note": "None up to 923 K in RPBE. Perhaps lower in rev-vdW-DF2, r²SCAN+rVV10 and optB88-vdW. The precursor's carbon has no sink in the model's main runs, so any that stays shuts the face, and limits the growth by assumption. A lack of deposition by the precursor alone, or a window's upper end, is therefore no sign that it's stable. In the other limit, if its carbon can also become graphite with no barrier, which may be too easy, the precursor alone first goes on depositing at 325 °C in rev-vdW-DF2. Only bare C atoms and chains become graphite, so any other fragments can jam the face, and delay that by over 100 K.", "rev-vdW-DF2": 323.0, "r²SCAN+rVV10": 323.0, "optB88-vdW": 323.0}, {"member": "Ir(acac)(CO)2", "note": "Perhaps lower in rev-vdW-DF2, r²SCAN+rVV10, optB88-vdW and RPBE. The precursor's carbon has no sink in the model's main runs, so any that stays shuts the face, and limits the growth by assumption. A lack of deposition by the precursor alone, or a window's upper end, is therefore no sign that it's stable. In the other limit, if its carbon can also become graphite with no barrier, which may be too easy, the precursor alone first goes on depositing at 175 °C in rev-vdW-DF2. Only bare C atoms and chains become graphite, so any other fragments can jam the face, and delay that by over 100 K.", "rev-vdW-DF2": 323.0, "r²SCAN+rVV10": 323.0, "optB88-vdW": 323.0, "RPBE": 323.0}, {"member": "Ir(acac)3", "note": "None up to 923 K in RPBE. Perhaps lower in rev-vdW-DF2, r²SCAN+rVV10 and optB88-vdW. The precursor's carbon has no sink in the model's main runs, so any that stays shuts the face, and limits the growth by assumption. A lack of deposition by the precursor alone, or a window's upper end, is therefore no sign that it's stable. In the other limit, if its carbon can also become graphite with no barrier, which may be too easy, the precursor alone first goes on depositing at 250 °C in rev-vdW-DF2. Only bare C atoms and chains become graphite, so any other fragments can jam the face, and delay that by over 100 K. Near or below the simulated amounts of C*, DFT's layers rebuild the face or react, so their saturation is unsure, and a real face may go on reacting.", "rev-vdW-DF2": 323.0, "r²SCAN+rVV10": 323.0, "optB88-vdW": 323.0}, {"member": "Ir(cod)Cp", "note": "Perhaps lower in rev-vdW-DF2, r²SCAN+rVV10 and optB88-vdW. The precursor's carbon has no sink in the model's main runs, so any that stays shuts the face, and limits the growth by assumption. A lack of deposition by the precursor alone, or a window's upper end, is therefore no sign that it's stable. In the other limit, if its carbon can also become graphite with no barrier, which may be too easy, the precursor alone first goes on depositing at 300 °C in rev-vdW-DF2. Only bare C atoms and chains become graphite, so any other fragments can jam the face, and delay that by over 100 K.", "rev-vdW-DF2": 323.0, "r²SCAN+rVV10": 323.0, "optB88-vdW": 323.0, "RPBE": 773.0}, {"member": "Ir(hfac)(CO)2", "note": "Perhaps lower in rev-vdW-DF2, r²SCAN+rVV10, optB88-vdW and RPBE. The precursor's carbon has no sink in the model's main runs, so any that stays shuts the face, and limits the growth by assumption. A lack of deposition by the precursor alone, or a window's upper end, is therefore no sign that it's stable. In the other limit, if its carbon can also become graphite with no barrier, which may be too easy, the precursor alone still stops up to 650 °C in rev-vdW-DF2. Other residues, or fragments that don't reach bare C, can still shut the face, so that is no sign of stability either.", "rev-vdW-DF2": 323.0, "r²SCAN+rVV10": 323.0, "optB88-vdW": 323.0, "RPBE": 323.0}, {"member": "IrCp(CO)2", "note": "Perhaps lower in rev-vdW-DF2, r²SCAN+rVV10 and optB88-vdW. As the precursor lands, a ligand already lets go of much of its hold on the metal, so its binding includes that, and its first barriers aren't those of the whole molecule. Whether a search finds such a form is partly chance, and can make similar precursors' binding differ by over 2 eV. The precursor's carbon has no sink in the model's main runs, so any that stays shuts the face, and limits the growth by assumption. A lack of deposition by the precursor alone, or a window's upper end, is therefore no sign that it's stable. In the other limit, if its carbon can also become graphite with no barrier, which may be too easy, the precursor alone first goes on depositing at 250 °C in rev-vdW-DF2. Only bare C atoms and chains become graphite, so any other fragments can jam the face, and delay that by over 100 K.", "rev-vdW-DF2": 323.0, "r²SCAN+rVV10": 323.0, "optB88-vdW": 323.0, "RPBE": 623.0}], "agreement": {"margin": 25.0, "all methods but RPBE": {"on_each_member's_sign": {"agree": 14, "disagree": 0}, "on_each_pair's_order": {"agree": 0, "disagree": 0, "too_close_to_tell": 91}}, "all methods": {"on_each_member's_sign": {"agree": 14, "disagree": 0}, "on_each_pair's_order": {"agree": 0, "disagree": 0, "too_close_to_tell": 91}}, "r²SCAN+rVV10 against rev-vdW-DF2": {"on_each_member's_sign": {"agree": 14, "disagree": 0}, "on_each_pair's_order": {"agree": 0, "disagree": 0, "too_close_to_tell": 91}, "mean_difference": 0.0, "mean_absolute_difference_as_percent_of_the_mean_size": 0.0, "mean_absolute_difference_in_changes_between_members_as_percent_of_their_mean_size": null}, "optB88-vdW against rev-vdW-DF2": {"on_each_member's_sign": {"agree": 14, "disagree": 0}, "on_each_pair's_order": {"agree": 0, "disagree": 0, "too_close_to_tell": 91}, "mean_difference": 0.0, "mean_absolute_difference_as_percent_of_the_mean_size": 0.0, "mean_absolute_difference_in_changes_between_members_as_percent_of_their_mean_size": null}, "RPBE against rev-vdW-DF2": {"on_each_member's_sign": {"agree": 8, "disagree": 0}, "on_each_pair's_order": {"agree": 0, "disagree": 0, "too_close_to_tell": 28}, "mean_difference": 141.0, "mean_absolute_difference_as_percent_of_the_mean_size": 43.5, "mean_absolute_difference_in_changes_between_members_as_percent_of_their_mean_size": null}}}, {"quantity": "the lowest temperature at which the precursor by itself goes on depositing if its carbon can also become graphite with no barrier, in K", "methods_and_checks": ["Our own mean-field simulations of thermal ALD on one face of the film, every 25 °C from 50 to 650 °C, with rate constants from plane-wave DFT: rev-vdW-DF2's structures and vibrations, and each functional's single points. Doses are 10 Pa of the precursor for 2 s and 100 Pa of each co-reactant for 10 s. optB88-vdW is close kin to rev-vdW-DF2, and RPBE has no dispersion, which can give a molecule a false barrier to landing. The model has only the film's own surface and buries free carbon only where a quantity says so, so it can miss the decomposition that ends a real window. It assumes that by-products never return, so that an uphill cycle can run, that a dose of Si or B limits itself, and that just one layer of a compound film can react in a cycle, and mixes freely. It also assumes that H and a co-reactant's own species don't crowd the precursor's, though in DFT's layers they do. Many windows rest on that, so a note gives rev-vdW-DF2's value with shared crowding where it differs. Each cycle has its own list of steps, whose choice can change a carbon-bearing precursor's growth hundreds of times, and decide whether there is any. A full layer can jam, since a step's products need their whole size in it, which can give a false lack of growth. Growth can be very sensitive to those sizes: making one residue 7% smaller cut one cycle's a hundredfold, and giving fragments that differ only in H their own sizes, in place of one, moved some onsets by over 200 K, in several functionals alike. Growth counts as the film's where it's near its composition, the precursor doesn't go on depositing with its residues, and no one foreign solid stays favoured, with over one atom a nm² of its foreign elements on the face, through all the doses (in unlimited growth, the precursor's) of the last cycle, or of most of the last ones where they swing. One usually is after some dose, so a real film may be impure. Growth doesn't count as self-limited where a longer dose of the precursor, or of a co-reactant with Al or Zn, was found to raise the deposit steeply, to several layers. All four functionals put every checked deposition from a halide, a carbonyl or RuO4 too far uphill, by about half of its enthalpy's mean size, so a lack of growth, or etching, may be false even where they agree. This model missed our pass mark against published processes (70% of each outcome right, and temperatures within 50 K, better than guessing their median and 75% in order). So did an earlier version, whose cases guided its changes. It ran at its own doses, on flat faces, and is fitted to no case, but wasn't built blind to any. Growth counted, self-limited or not, at any temperature that the paper tried, unless one foreign solid stayed favoured. The figures are rev-vdW-DF2's. Its new cases are too few for a pass. Of 6 processes that grew the metal, it grew it in 3, but all of those are just old cases with one more dose. In 6 that grew an oxide or a nitride, it grew no metal, but nothing else either. For 7 precursors, its temperatures of decomposition were a mean 219 K from the published ones (42% of the absolute temperature; +162 K with its sign), or 120 K (23%; +40 K) if their carbon can become graphite, against 85 K for guessing their median. Many of the published ones are only upper bounds, and one is disputed. On the old cases, which are no test of the changes, it grew the metal in 19 of the 24 that did (RPBE in 4, and rev-vdW-DF2 in 2 if every adsorbate crowds every other), and wrongly in 3 of the 11 that didn't. It was off by 78 K (16%; +58 K) in 18 lowest reported temperatures of growth, against 47 K for guessing, and by 267 K (50%; +255 K) in 8 of decomposition, or 126 K (24%; +37 K) with graphite, against 86 K. Temperatures outside 50 to 650 °C count as those ends, and without graphite 9 of the 15 precursors didn't decompose below 650 °C. Most of the processes that grew the metal burn the ligands of Ru, Rh or Ir, and none confirms the model's growth from a chloride, or of a silicide or an aluminide. The model also missed our pass mark on published processes for Co, Cu, Ni, Pt, W and four nitrides, with no silicide or aluminide among them. They were listed beforehand, but the model was then changed after runs on closely related cycles, and a few weren't calculated. In rev-vdW-DF2 it grew the metal in 13 of 15 that did (7 if every adsorbate crowds every other, and 4 in RPBE), though two of those were only a Cu precursor's own decomposition. The count stayed at 13 until more of nitrogen's steps were added, which made it 14, but that came after these results had been seen, so the gain is no test. It grew the metal in just 2 of 12 more that had been set aside as poorer tests. It grew a conducting nitride in 2 of 10 that did, and only from 450 °C. Of 28 that gave an oxide, another nitride or nothing, it wrongly grew the conductor in 11 (4 with that crowding), and nothing in 14. With O₂ or O₃ as the only co-reactant, all 12 processes of Co, Cu, Ni and W really gave oxides, but it gave the metal in 7. It was off by a mean 122 K (23% of the absolute temperature; +89 K with its sign) in 11 lowest reported temperatures of growth, most of all on the nitrides, against 79 K for guessing their median. In 11 temperatures of decomposition, many only bounds and none on Cu or Ni, it was off by 264 K (51%; +264 K), or 135 K (26%; +84 K) with graphite, against 66 K. Those figures count as 650 °C the 2 that didn't grow below that, and the 7 that didn't decompose (1 with graphite)."], "members": [{"member": "Ir(C2H4)2(acac)", "note": "No temperature can be given in RPBE. With shared crowding, 473 K. As the precursor lands, a ligand already lets go of much of its hold on the metal, so its binding includes that, and its first barriers aren't those of the whole molecule. Whether a search finds such a form is partly chance, and can make similar precursors' binding differ by over 2 eV. The precursor's carbon has no sink in the model's main runs, so any that stays shuts the face, and limits the growth by assumption. A lack of deposition by the precursor alone, or a window's upper end, is therefore no sign that it's stable. In the other limit, if its carbon can also become graphite with no barrier, which may be too easy, the precursor alone first goes on depositing at 175 °C in rev-vdW-DF2. Only bare C atoms and chains become graphite, so any other fragments can jam the face, and delay that by over 100 K.", "rev-vdW-DF2": 448.0, "r²SCAN+rVV10": 448.0, "optB88-vdW": 448.0}, {"member": "Ir(C2H4)2Cp", "note": "No temperature can be given in RPBE. With shared crowding, 573 K. The precursor's carbon has no sink in the model's main runs, so any that stays shuts the face, and limits the growth by assumption. A lack of deposition by the precursor alone, or a window's upper end, is therefore no sign that it's stable. In the other limit, if its carbon can also become graphite with no barrier, which may be too easy, the precursor alone first goes on depositing at 250 °C in rev-vdW-DF2. Only bare C atoms and chains become graphite, so any other fragments can jam the face, and delay that by over 100 K.", "rev-vdW-DF2": 523.0, "r²SCAN+rVV10": 573.0, "optB88-vdW": 523.0}, {"member": "Ir(CH2CHCH2)(CO)3", "note": "With shared crowding, 498 K. As the precursor lands, a ligand already lets go of much of its hold on the metal, so its binding includes that, and its first barriers aren't those of the whole molecule. Whether a search finds such a form is partly chance, and can make similar precursors' binding differ by over 2 eV. The precursor's carbon has no sink in the model's main runs, so any that stays shuts the face, and limits the growth by assumption. A lack of deposition by the precursor alone, or a window's upper end, is therefore no sign that it's stable. In the other limit, if its carbon can also become graphite with no barrier, which may be too easy, the precursor alone first goes on depositing at 175 °C in rev-vdW-DF2. Only bare C atoms and chains become graphite, so any other fragments can jam the face, and delay that by over 100 K.", "rev-vdW-DF2": 448.0, "r²SCAN+rVV10": 448.0, "optB88-vdW": 448.0, "RPBE": 423.0}, {"member": "Ir(CH2CHCH2)3", "note": "No temperature can be given in RPBE. With shared crowding, 473 K. The precursor's carbon has no sink in the model's main runs, so any that stays shuts the face, and limits the growth by assumption. A lack of deposition by the precursor alone, or a window's upper end, is therefore no sign that it's stable. Only bare C atoms and chains become graphite, so any other fragments can jam the face, and delay that by over 100 K.", "rev-vdW-DF2": 423.0, "r²SCAN+rVV10": 448.0, "optB88-vdW": 423.0}, {"member": "Ir(CH2CHCHCH2)Cp", "note": "No temperature can be given in RPBE. With shared crowding, 523 K. Its outcome depends on steps whose tops weren't found. The precursor's carbon has no sink in the model's main runs, so any that stays shuts the face, and limits the growth by assumption. A lack of deposition by the precursor alone, or a window's upper end, is therefore no sign that it's stable. In the other limit, if its carbon can also become graphite with no barrier, which may be too easy, the precursor alone first goes on depositing at 225 °C in rev-vdW-DF2. Only bare C atoms and chains become graphite, so any other fragments can jam the face, and delay that by over 100 K.", "rev-vdW-DF2": 498.0, "optB88-vdW": 523.0}, {"member": "Ir(EtCp)(chd)", "note": "No temperature can be given in RPBE. The precursor's carbon has no sink in the model's main runs, so any that stays shuts the face, and limits the growth by assumption. A lack of deposition by the precursor alone, or a window's upper end, is therefore no sign that it's stable. In the other limit, if its carbon can also become graphite with no barrier, which may be too easy, the precursor alone first goes on depositing at 300 °C in rev-vdW-DF2. Only bare C atoms and chains become graphite, so any other fragments can jam the face, and delay that by over 100 K.", "rev-vdW-DF2": 573.0, "r²SCAN+rVV10": 623.0, "optB88-vdW": 573.0}, {"member": "Ir(EtCp)(cod)", "note": "No temperature can be given in RPBE. With shared crowding, 573 K. The precursor's carbon has no sink in the model's main runs, so any that stays shuts the face, and limits the growth by assumption. A lack of deposition by the precursor alone, or a window's upper end, is therefore no sign that it's stable. In the other limit, if its carbon can also become graphite with no barrier, which may be too easy, the precursor alone first goes on depositing at 325 °C in rev-vdW-DF2. Only bare C atoms and chains become graphite, so any other fragments can jam the face, and delay that by over 100 K.", "r²SCAN+rVV10": 623.0}, {"member": "Ir(MeCp)(chd)", "note": "With shared crowding, 573 K. Its outcome depends on steps whose tops weren't found. As the precursor lands, a ligand already lets go of much of its hold on the metal, so its binding includes that, and its first barriers aren't those of the whole molecule. Whether a search finds such a form is partly chance, and can make similar precursors' binding differ by over 2 eV. The precursor's carbon has no sink in the model's main runs, so any that stays shuts the face, and limits the growth by assumption. A lack of deposition by the precursor alone, or a window's upper end, is therefore no sign that it's stable. In the other limit, if its carbon can also become graphite with no barrier, which may be too easy, the precursor alone first goes on depositing at 325 °C in rev-vdW-DF2. Only bare C atoms and chains become graphite, so any other fragments can jam the face, and delay that by over 100 K.", "optB88-vdW": 573.0, "RPBE": 548.0}, {"member": "Ir(MeCp)(cod)", "note": "No temperature can be given in RPBE. The precursor's carbon has no sink in the model's main runs, so any that stays shuts the face, and limits the growth by assumption. A lack of deposition by the precursor alone, or a window's upper end, is therefore no sign that it's stable. In the other limit, if its carbon can also become graphite with no barrier, which may be too easy, the precursor alone first goes on depositing at 325 °C in rev-vdW-DF2. Only bare C atoms and chains become graphite, so any other fragments can jam the face, and delay that by over 100 K.", "r²SCAN+rVV10": 623.0}, {"member": "Ir(acac)(CO)2", "note": "With shared crowding, 473 K. The precursor's carbon has no sink in the model's main runs, so any that stays shuts the face, and limits the growth by assumption. A lack of deposition by the precursor alone, or a window's upper end, is therefore no sign that it's stable. In the other limit, if its carbon can also become graphite with no barrier, which may be too easy, the precursor alone first goes on depositing at 175 °C in rev-vdW-DF2. Only bare C atoms and chains become graphite, so any other fragments can jam the face, and delay that by over 100 K.", "rev-vdW-DF2": 448.0, "r²SCAN+rVV10": 448.0, "optB88-vdW": 473.0, "RPBE": 448.0}, {"member": "Ir(acac)3", "note": "No temperature can be given in RPBE. With shared crowding, 498 K. The precursor's carbon has no sink in the model's main runs, so any that stays shuts the face, and limits the growth by assumption. A lack of deposition by the precursor alone, or a window's upper end, is therefore no sign that it's stable. In the other limit, if its carbon can also become graphite with no barrier, which may be too easy, the precursor alone first goes on depositing at 250 °C in rev-vdW-DF2. Only bare C atoms and chains become graphite, so any other fragments can jam the face, and delay that by over 100 K. Near or below the simulated amounts of C*, DFT's layers rebuild the face or react, so their saturation is unsure, and a real face may go on reacting.", "rev-vdW-DF2": 523.0, "r²SCAN+rVV10": 548.0, "optB88-vdW": 523.0}, {"member": "Ir(cod)Cp", "note": "No temperature can be given in RPBE. The precursor's carbon has no sink in the model's main runs, so any that stays shuts the face, and limits the growth by assumption. A lack of deposition by the precursor alone, or a window's upper end, is therefore no sign that it's stable. In the other limit, if its carbon can also become graphite with no barrier, which may be too easy, the precursor alone first goes on depositing at 300 °C in rev-vdW-DF2. Only bare C atoms and chains become graphite, so any other fragments can jam the face, and delay that by over 100 K.", "rev-vdW-DF2": 573.0, "r²SCAN+rVV10": 573.0}, {"member": "Ir(hfac)(CO)2", "note": "No temperature can be given in rev-vdW-DF2, r²SCAN+rVV10, optB88-vdW and RPBE. The precursor's carbon has no sink in the model's main runs, so any that stays shuts the face, and limits the growth by assumption. A lack of deposition by the precursor alone, or a window's upper end, is therefore no sign that it's stable. In the other limit, if its carbon can also become graphite with no barrier, which may be too easy, the precursor alone still stops up to 650 °C in rev-vdW-DF2. Other residues, or fragments that don't reach bare C, can still shut the face, so that is no sign of stability either."}, {"member": "IrCp(CO)2", "note": "With shared crowding, 573 K. As the precursor lands, a ligand already lets go of much of its hold on the metal, so its binding includes that, and its first barriers aren't those of the whole molecule. Whether a search finds such a form is partly chance, and can make similar precursors' binding differ by over 2 eV. The precursor's carbon has no sink in the model's main runs, so any that stays shuts the face, and limits the growth by assumption. A lack of deposition by the precursor alone, or a window's upper end, is therefore no sign that it's stable. In the other limit, if its carbon can also become graphite with no barrier, which may be too easy, the precursor alone first goes on depositing at 250 °C in rev-vdW-DF2. Only bare C atoms and chains become graphite, so any other fragments can jam the face, and delay that by over 100 K.", "rev-vdW-DF2": 523.0, "r²SCAN+rVV10": 523.0, "optB88-vdW": 623.0}]}, {"quantity": "the width of the film's window of self-limited growth up to 400 °C, in K (25 for each temperature in it)", "methods_and_checks": ["Our own mean-field simulations of thermal ALD on one face of the film, every 25 °C from 50 to 650 °C, with rate constants from plane-wave DFT: rev-vdW-DF2's structures and vibrations, and each functional's single points. Doses are 10 Pa of the precursor for 2 s and 100 Pa of each co-reactant for 10 s. optB88-vdW is close kin to rev-vdW-DF2, and RPBE has no dispersion, which can give a molecule a false barrier to landing. The model has only the film's own surface and buries free carbon only where a quantity says so, so it can miss the decomposition that ends a real window. It assumes that by-products never return, so that an uphill cycle can run, that a dose of Si or B limits itself, and that just one layer of a compound film can react in a cycle, and mixes freely. It also assumes that H and a co-reactant's own species don't crowd the precursor's, though in DFT's layers they do. Many windows rest on that, so a note gives rev-vdW-DF2's value with shared crowding where it differs. Each cycle has its own list of steps, whose choice can change a carbon-bearing precursor's growth hundreds of times, and decide whether there is any. A full layer can jam, since a step's products need their whole size in it, which can give a false lack of growth. Growth can be very sensitive to those sizes: making one residue 7% smaller cut one cycle's a hundredfold, and giving fragments that differ only in H their own sizes, in place of one, moved some onsets by over 200 K, in several functionals alike. Growth counts as the film's where it's near its composition, the precursor doesn't go on depositing with its residues, and no one foreign solid stays favoured, with over one atom a nm² of its foreign elements on the face, through all the doses (in unlimited growth, the precursor's) of the last cycle, or of most of the last ones where they swing. One usually is after some dose, so a real film may be impure. Growth doesn't count as self-limited where a longer dose of the precursor, or of a co-reactant with Al or Zn, was found to raise the deposit steeply, to several layers. All four functionals put every checked deposition from a halide, a carbonyl or RuO4 too far uphill, by about half of its enthalpy's mean size, so a lack of growth, or etching, may be false even where they agree. This model missed our pass mark against published processes (70% of each outcome right, and temperatures within 50 K, better than guessing their median and 75% in order). So did an earlier version, whose cases guided its changes. It ran at its own doses, on flat faces, and is fitted to no case, but wasn't built blind to any. Growth counted, self-limited or not, at any temperature that the paper tried, unless one foreign solid stayed favoured. The figures are rev-vdW-DF2's. Its new cases are too few for a pass. Of 6 processes that grew the metal, it grew it in 3, but all of those are just old cases with one more dose. In 6 that grew an oxide or a nitride, it grew no metal, but nothing else either. For 7 precursors, its temperatures of decomposition were a mean 219 K from the published ones (42% of the absolute temperature; +162 K with its sign), or 120 K (23%; +40 K) if their carbon can become graphite, against 85 K for guessing their median. Many of the published ones are only upper bounds, and one is disputed. On the old cases, which are no test of the changes, it grew the metal in 19 of the 24 that did (RPBE in 4, and rev-vdW-DF2 in 2 if every adsorbate crowds every other), and wrongly in 3 of the 11 that didn't. It was off by 78 K (16%; +58 K) in 18 lowest reported temperatures of growth, against 47 K for guessing, and by 267 K (50%; +255 K) in 8 of decomposition, or 126 K (24%; +37 K) with graphite, against 86 K. Temperatures outside 50 to 650 °C count as those ends, and without graphite 9 of the 15 precursors didn't decompose below 650 °C. Most of the processes that grew the metal burn the ligands of Ru, Rh or Ir, and none confirms the model's growth from a chloride, or of a silicide or an aluminide. The model also missed our pass mark on published processes for Co, Cu, Ni, Pt, W and four nitrides, with no silicide or aluminide among them. They were listed beforehand, but the model was then changed after runs on closely related cycles, and a few weren't calculated. In rev-vdW-DF2 it grew the metal in 13 of 15 that did (7 if every adsorbate crowds every other, and 4 in RPBE), though two of those were only a Cu precursor's own decomposition. The count stayed at 13 until more of nitrogen's steps were added, which made it 14, but that came after these results had been seen, so the gain is no test. It grew the metal in just 2 of 12 more that had been set aside as poorer tests. It grew a conducting nitride in 2 of 10 that did, and only from 450 °C. Of 28 that gave an oxide, another nitride or nothing, it wrongly grew the conductor in 11 (4 with that crowding), and nothing in 14. With O₂ or O₃ as the only co-reactant, all 12 processes of Co, Cu, Ni and W really gave oxides, but it gave the metal in 7. It was off by a mean 122 K (23% of the absolute temperature; +89 K with its sign) in 11 lowest reported temperatures of growth, most of all on the nitrides, against 79 K for guessing their median. In 11 temperatures of decomposition, many only bounds and none on Cu or Ni, it was off by 264 K (51%; +264 K), or 135 K (26%; +84 K) with graphite, against 66 K. Those figures count as 650 °C the 2 that didn't grow below that, and the 7 that didn't decompose (1 with graphite)."], "members": [{"member": "Ir(C2H4)2(acac)", "note": "The precursor's own deposition leaves 125 K of rev-vdW-DF2's window if its carbon can also become graphite with no barrier. At 200 °C rev-vdW-DF2 favours solid C after Ir(C2H4)2(acac), by 1.00 eV an atom; and IrO2 after O3, by 0.51 eV an atom. The model keeps such atoms on top, for another dose to remove, so a real film may be less pure, or that solid. As the precursor lands, a ligand already lets go of much of its hold on the metal, so its binding includes that, and its first barriers aren't those of the whole molecule. Whether a search finds such a form is partly chance, and can make similar precursors' binding differ by over 2 eV. The precursor's carbon has no sink in the model's main runs, so any that stays shuts the face, and limits the growth by assumption. A lack of deposition by the precursor alone, or a window's upper end, is therefore no sign that it's stable. In the other limit, if its carbon can also become graphite with no barrier, which may be too easy, the precursor alone first goes on depositing at 175 °C in rev-vdW-DF2. Only bare C atoms and chains become graphite, so any other fragments can jam the face, and delay that by over 100 K. IrO2 or IrO3 leaves as fast as its vapour pressure in the model allows at 325 to 650 °C in rev-vdW-DF2; 500 to 650 °C in r²SCAN+rVV10; 350 to 650 °C in optB88-vdW. That rate is an upper bound, and the pressure can be several powers of ten off, so any etching, onset or end of growth there is unsure. Up to 400 °C the film is etched as IrO3 in only some functionals (400 °C in rev-vdW-DF2; 50 to 400 °C in RPBE), so that may be their error. At 50 °C that gas's vapour pressure is about 1e-21 Pa in rev-vdW-DF2, 1e-30 Pa in r²SCAN+rVV10, 1e-22 Pa in optB88-vdW and 1e2 Pa in RPBE.", "rev-vdW-DF2": 325.0, "r²SCAN+rVV10": 325.0, "optB88-vdW": 325.0, "RPBE": 0.0}, {"member": "Ir(C2H4)2Cp", "note": "With shared crowding, 25 K. The precursor's own deposition leaves 200 K of rev-vdW-DF2's window if its carbon can also become graphite with no barrier. At 225 °C rev-vdW-DF2 favours solid C after Ir(C2H4)2Cp, by 0.68 eV an atom; and IrO2 after O3, by 0.49 eV an atom. The model keeps such atoms on top, for another dose to remove, so a real film may be less pure, or that solid. The precursor's carbon has no sink in the model's main runs, so any that stays shuts the face, and limits the growth by assumption. A lack of deposition by the precursor alone, or a window's upper end, is therefore no sign that it's stable. In the other limit, if its carbon can also become graphite with no barrier, which may be too easy, the precursor alone first goes on depositing at 250 °C in rev-vdW-DF2. Only bare C atoms and chains become graphite, so any other fragments can jam the face, and delay that by over 100 K. IrO2 or IrO3 leaves as fast as its vapour pressure in the model allows at 325 to 650 °C in rev-vdW-DF2; 500 to 650 °C in r²SCAN+rVV10; 350 to 650 °C in optB88-vdW. That rate is an upper bound, and the pressure can be several powers of ten off, so any etching, onset or end of growth there is unsure. Up to 400 °C the film is etched as IrO3 in only some functionals (400 °C in rev-vdW-DF2; 400 °C in optB88-vdW; 50 to 400 °C in RPBE), so that may be their error. At 50 °C that gas's vapour pressure is about 1e-21 Pa in rev-vdW-DF2, 1e-30 Pa in r²SCAN+rVV10, 1e-22 Pa in optB88-vdW and 1e2 Pa in RPBE.", "rev-vdW-DF2": 350.0, "r²SCAN+rVV10": 325.0, "optB88-vdW": 325.0, "RPBE": 0.0}, {"member": "Ir(CH2CHCH2)(CO)3", "note": "With shared crowding, 75 K. The precursor's own deposition leaves 25 K of rev-vdW-DF2's window if its carbon can also become graphite with no barrier. At 225 °C rev-vdW-DF2 favours solid C after Ir(CH2CHCH2)(CO)3, by 1.43 eV an atom; and IrO2 after O3, by 0.49 eV an atom. The model keeps such atoms on top, for another dose to remove, so a real film may be less pure, or that solid. As the precursor lands, a ligand already lets go of much of its hold on the metal, so its binding includes that, and its first barriers aren't those of the whole molecule. Whether a search finds such a form is partly chance, and can make similar precursors' binding differ by over 2 eV. The precursor's carbon has no sink in the model's main runs, so any that stays shuts the face, and limits the growth by assumption. A lack of deposition by the precursor alone, or a window's upper end, is therefore no sign that it's stable. In the other limit, if its carbon can also become graphite with no barrier, which may be too easy, the precursor alone first goes on depositing at 175 °C in rev-vdW-DF2. Only bare C atoms and chains become graphite, so any other fragments can jam the face, and delay that by over 100 K. IrO2 or IrO3 leaves as fast as its vapour pressure in the model allows at 325 to 650 °C in rev-vdW-DF2; 500 to 650 °C in r²SCAN+rVV10; 350 to 650 °C in optB88-vdW. That rate is an upper bound, and the pressure can be several powers of ten off, so any etching, onset or end of growth there is unsure. Up to 400 °C the film is etched as IrO3 in only some functionals (50 to 400 °C in RPBE), so that may be their error. At 50 °C that gas's vapour pressure is about 1e-21 Pa in rev-vdW-DF2, 1e-30 Pa in r²SCAN+rVV10, 1e-22 Pa in optB88-vdW and 1e2 Pa in RPBE.", "RPBE": 0.0}, {"member": "Ir(CH2CHCH2)3", "note": "With shared crowding, 0 K. The precursor's own deposition leaves 50 K of rev-vdW-DF2's window if its carbon can also become graphite with no barrier. At 250 °C rev-vdW-DF2 favours solid C after Ir(CH2CHCH2)3, by 0.52 eV an atom; and IrO2 after O3, by 0.47 eV an atom. The model keeps such atoms on top, for another dose to remove, so a real film may be less pure, or that solid. The precursor's carbon has no sink in the model's main runs, so any that stays shuts the face, and limits the growth by assumption. A lack of deposition by the precursor alone, or a window's upper end, is therefore no sign that it's stable. Only bare C atoms and chains become graphite, so any other fragments can jam the face, and delay that by over 100 K. IrO2 or IrO3 leaves as fast as its vapour pressure in the model allows at 325 to 650 °C in rev-vdW-DF2; 500 to 650 °C in r²SCAN+rVV10; 350 to 650 °C in optB88-vdW. That rate is an upper bound, and the pressure can be several powers of ten off, so any etching, onset or end of growth there is unsure. Up to 400 °C the film is etched as IrO3 in only some functionals (375 to 400 °C in rev-vdW-DF2; 400 °C in optB88-vdW; 50 to 400 °C in RPBE), so that may be their error. At 50 °C that gas's vapour pressure is about 1e-21 Pa in rev-vdW-DF2, 1e-30 Pa in r²SCAN+rVV10, 1e-22 Pa in optB88-vdW and 1e2 Pa in RPBE.", "rev-vdW-DF2": 250.0, "r²SCAN+rVV10": 250.0, "optB88-vdW": 275.0, "RPBE": 0.0}, {"member": "Ir(CH2CHCHCH2)Cp", "note": "With shared crowding, 125 K. The precursor's own deposition leaves 175 K of rev-vdW-DF2's window if its carbon can also become graphite with no barrier. At 250 °C rev-vdW-DF2 favours solid C after Ir(CH2CHCHCH2)Cp, by 0.91 eV an atom; and IrO2 after O3, by 0.47 eV an atom. The model keeps such atoms on top, for another dose to remove, so a real film may be less pure, or that solid. Its outcome depends on steps whose tops weren't found. The precursor's carbon has no sink in the model's main runs, so any that stays shuts the face, and limits the growth by assumption. A lack of deposition by the precursor alone, or a window's upper end, is therefore no sign that it's stable. In the other limit, if its carbon can also become graphite with no barrier, which may be too easy, the precursor alone first goes on depositing at 225 °C in rev-vdW-DF2. Only bare C atoms and chains become graphite, so any other fragments can jam the face, and delay that by over 100 K. IrO2 or IrO3 leaves as fast as its vapour pressure in the model allows at 325 to 650 °C in rev-vdW-DF2; 500 to 650 °C in r²SCAN+rVV10; 350 to 650 °C in optB88-vdW. That rate is an upper bound, and the pressure can be several powers of ten off, so any etching, onset or end of growth there is unsure. At 50 °C in optB88-vdW the cycles don't settle, but swing, and their mean is given. Such swings need the model's uniform layer, and may not be real. Up to 400 °C the film is etched as IrO3 in only some functionals (400 °C in rev-vdW-DF2; 50 to 400 °C in RPBE), so that may be their error. At 50 °C that gas's vapour pressure is about 1e-21 Pa in rev-vdW-DF2, 1e-30 Pa in r²SCAN+rVV10, 1e-22 Pa in optB88-vdW and 1e2 Pa in RPBE.", "rev-vdW-DF2": 300.0, "r²SCAN+rVV10": 275.0, "optB88-vdW": 300.0, "RPBE": 0.0}, {"member": "Ir(EtCp)(chd)", "note": "With shared crowding, 0 K. The precursor's own deposition leaves 225 K of rev-vdW-DF2's window if its carbon can also become graphite with no barrier. At 225 °C rev-vdW-DF2 favours solid C after Ir(EtCp)(chd), by 0.38 eV an atom; and IrO2 after O3, by 0.49 eV an atom. The model keeps such atoms on top, for another dose to remove, so a real film may be less pure, or that solid. The precursor's carbon has no sink in the model's main runs, so any that stays shuts the face, and limits the growth by assumption. A lack of deposition by the precursor alone, or a window's upper end, is therefore no sign that it's stable. In the other limit, if its carbon can also become graphite with no barrier, which may be too easy, the precursor alone first goes on depositing at 300 °C in rev-vdW-DF2. Only bare C atoms and chains become graphite, so any other fragments can jam the face, and delay that by over 100 K. IrO2 or IrO3 leaves as fast as its vapour pressure in the model allows at 325 to 650 °C in rev-vdW-DF2; 500 to 650 °C in r²SCAN+rVV10; 350 to 650 °C in optB88-vdW. That rate is an upper bound, and the pressure can be several powers of ten off, so any etching, onset or end of growth there is unsure. Up to 400 °C the film is etched as IrO3 in only some functionals (400 °C in rev-vdW-DF2; 400 °C in optB88-vdW; 50 to 400 °C in RPBE), so that may be their error. At 50 °C that gas's vapour pressure is about 1e-21 Pa in rev-vdW-DF2, 1e-30 Pa in r²SCAN+rVV10, 1e-22 Pa in optB88-vdW and 1e2 Pa in RPBE.", "rev-vdW-DF2": 275.0, "r²SCAN+rVV10": 250.0, "optB88-vdW": 250.0, "RPBE": 0.0}, {"member": "Ir(EtCp)(cod)", "note": "With shared crowding, 0 K. The precursor's own deposition leaves 100 K of rev-vdW-DF2's window if its carbon can also become graphite with no barrier. At 300 °C rev-vdW-DF2 favours solid C after Ir(EtCp)(cod), by 0.56 eV an atom; and IrO2 after O3, by 0.43 eV an atom. The model keeps such atoms on top, for another dose to remove, so a real film may be less pure, or that solid. The precursor's carbon has no sink in the model's main runs, so any that stays shuts the face, and limits the growth by assumption. A lack of deposition by the precursor alone, or a window's upper end, is therefore no sign that it's stable. In the other limit, if its carbon can also become graphite with no barrier, which may be too easy, the precursor alone first goes on depositing at 325 °C in rev-vdW-DF2. Only bare C atoms and chains become graphite, so any other fragments can jam the face, and delay that by over 100 K. IrO2 or IrO3 leaves as fast as its vapour pressure in the model allows at 325 to 650 °C in rev-vdW-DF2; 500 to 650 °C in r²SCAN+rVV10; 350 to 650 °C in optB88-vdW. That rate is an upper bound, and the pressure can be several powers of ten off, so any etching, onset or end of growth there is unsure. Up to 400 °C the film is etched as IrO3 in only some functionals (375 to 400 °C in rev-vdW-DF2; 400 °C in optB88-vdW; 50 to 400 °C in RPBE), so that may be their error. At 50 °C that gas's vapour pressure is about 1e-21 Pa in rev-vdW-DF2, 1e-30 Pa in r²SCAN+rVV10, 1e-22 Pa in optB88-vdW and 1e2 Pa in RPBE.", "RPBE": 0.0}, {"member": "Ir(MeCp)(chd)", "note": "With shared crowding, 0 K. The precursor's own deposition leaves 125 K of rev-vdW-DF2's window if its carbon can also become graphite with no barrier. At 300 °C rev-vdW-DF2 favours solid C after Ir(MeCp)(chd), by 0.81 eV an atom; and IrO2 after O3, by 0.43 eV an atom. The model keeps such atoms on top, for another dose to remove, so a real film may be less pure, or that solid. Its outcome depends on steps whose tops weren't found. As the precursor lands, a ligand already lets go of much of its hold on the metal, so its binding includes that, and its first barriers aren't those of the whole molecule. Whether a search finds such a form is partly chance, and can make similar precursors' binding differ by over 2 eV. The precursor's carbon has no sink in the model's main runs, so any that stays shuts the face, and limits the growth by assumption. A lack of deposition by the precursor alone, or a window's upper end, is therefore no sign that it's stable. In the other limit, if its carbon can also become graphite with no barrier, which may be too easy, the precursor alone first goes on depositing at 325 °C in rev-vdW-DF2. Only bare C atoms and chains become graphite, so any other fragments can jam the face, and delay that by over 100 K. IrO2 or IrO3 leaves as fast as its vapour pressure in the model allows at 325 to 650 °C in rev-vdW-DF2; 500 to 650 °C in r²SCAN+rVV10; 350 to 650 °C in optB88-vdW. That rate is an upper bound, and the pressure can be several powers of ten off, so any etching, onset or end of growth there is unsure. At 175 °C in rev-vdW-DF2 the cycles don't settle, but swing, and their mean is given. Such swings need the model's uniform layer, and may not be real. Up to 400 °C the film is etched as IrO3 in only some functionals (400 °C in rev-vdW-DF2; 50 to 400 °C in RPBE), so that may be their error. At 50 °C that gas's vapour pressure is about 1e-21 Pa in rev-vdW-DF2, 1e-30 Pa in r²SCAN+rVV10, 1e-22 Pa in optB88-vdW and 1e2 Pa in RPBE.", "rev-vdW-DF2": 200.0, "r²SCAN+rVV10": 250.0, "optB88-vdW": 250.0, "RPBE": 0.0}, {"member": "Ir(MeCp)(cod)", "note": "With shared crowding, 0 K. The precursor's own deposition leaves 100 K of rev-vdW-DF2's window if its carbon can also become graphite with no barrier. At 300 °C rev-vdW-DF2 favours solid C after Ir(MeCp)(cod), by 0.84 eV an atom; and IrO2 after O3, by 0.43 eV an atom. The model keeps such atoms on top, for another dose to remove, so a real film may be less pure, or that solid. The precursor's carbon has no sink in the model's main runs, so any that stays shuts the face, and limits the growth by assumption. A lack of deposition by the precursor alone, or a window's upper end, is therefore no sign that it's stable. In the other limit, if its carbon can also become graphite with no barrier, which may be too easy, the precursor alone first goes on depositing at 325 °C in rev-vdW-DF2. Only bare C atoms and chains become graphite, so any other fragments can jam the face, and delay that by over 100 K. IrO2 or IrO3 leaves as fast as its vapour pressure in the model allows at 325 to 650 °C in rev-vdW-DF2; 500 to 650 °C in r²SCAN+rVV10; 350 to 650 °C in optB88-vdW. That rate is an upper bound, and the pressure can be several powers of ten off, so any etching, onset or end of growth there is unsure. At 250 °C in r²SCAN+rVV10; 225 °C in optB88-vdW the cycles don't settle, but swing, and their mean is given. Such swings need the model's uniform layer, and may not be real. Up to 400 °C the film is etched as IrO3 in only some functionals (375 to 400 °C in rev-vdW-DF2; 400 °C in optB88-vdW; 50 to 400 °C in RPBE), so that may be their error. At 50 °C that gas's vapour pressure is about 1e-21 Pa in rev-vdW-DF2, 1e-30 Pa in r²SCAN+rVV10, 1e-22 Pa in optB88-vdW and 1e2 Pa in RPBE.", "r²SCAN+rVV10": 175.0, "optB88-vdW": 175.0, "RPBE": 0.0}, {"member": "Ir(acac)(CO)2", "note": "With shared crowding, 100 K. The precursor's own deposition leaves 125 K of rev-vdW-DF2's window if its carbon can also become graphite with no barrier. At 225 °C rev-vdW-DF2 favours solid C after Ir(acac)(CO)2, by 1.21 eV an atom; and IrO2 after O3, by 0.49 eV an atom. The model keeps such atoms on top, for another dose to remove, so a real film may be less pure, or that solid. The precursor's carbon has no sink in the model's main runs, so any that stays shuts the face, and limits the growth by assumption. A lack of deposition by the precursor alone, or a window's upper end, is therefore no sign that it's stable. In the other limit, if its carbon can also become graphite with no barrier, which may be too easy, the precursor alone first goes on depositing at 175 °C in rev-vdW-DF2. Only bare C atoms and chains become graphite, so any other fragments can jam the face, and delay that by over 100 K. IrO2 or IrO3 leaves as fast as its vapour pressure in the model allows at 325 to 650 °C in rev-vdW-DF2; 500 to 650 °C in r²SCAN+rVV10; 350 to 650 °C in optB88-vdW. That rate is an upper bound, and the pressure can be several powers of ten off, so any etching, onset or end of growth there is unsure. Up to 400 °C the film is etched as IrO3 in only some functionals (400 °C in rev-vdW-DF2; 50 to 400 °C in RPBE), so that may be their error. At 50 °C that gas's vapour pressure is about 1e-21 Pa in rev-vdW-DF2, 1e-30 Pa in r²SCAN+rVV10, 1e-22 Pa in optB88-vdW and 1e2 Pa in RPBE.", "rev-vdW-DF2": 350.0, "r²SCAN+rVV10": 350.0, "optB88-vdW": 375.0, "RPBE": 0.0}, {"member": "Ir(acac)3", "note": "With shared crowding, 0 K. The precursor's own deposition leaves 175 K of rev-vdW-DF2's window if its carbon can also become graphite with no barrier. At 225 °C rev-vdW-DF2 favours solid C after Ir(acac)3, by 0.59 eV an atom; and IrO2 after O3, by 0.49 eV an atom. The model keeps such atoms on top, for another dose to remove, so a real film may be less pure, or that solid. The precursor's carbon has no sink in the model's main runs, so any that stays shuts the face, and limits the growth by assumption. A lack of deposition by the precursor alone, or a window's upper end, is therefore no sign that it's stable. In the other limit, if its carbon can also become graphite with no barrier, which may be too easy, the precursor alone first goes on depositing at 250 °C in rev-vdW-DF2. Only bare C atoms and chains become graphite, so any other fragments can jam the face, and delay that by over 100 K. IrO2 or IrO3 leaves as fast as its vapour pressure in the model allows at 325 to 650 °C in rev-vdW-DF2; 500 to 650 °C in r²SCAN+rVV10; 350 to 650 °C in optB88-vdW. That rate is an upper bound, and the pressure can be several powers of ten off, so any etching, onset or end of growth there is unsure. Up to 400 °C the film is etched as IrO3 in only some functionals (375 to 400 °C in rev-vdW-DF2; 400 °C in optB88-vdW; 50 to 400 °C in RPBE), so that may be their error. At 50 °C that gas's vapour pressure is about 1e-21 Pa in rev-vdW-DF2, 1e-30 Pa in r²SCAN+rVV10, 1e-22 Pa in optB88-vdW and 1e2 Pa in RPBE. Near or below the simulated amounts of C*, DFT's layers rebuild the face or react, so their saturation is unsure, and a real face may go on reacting.", "rev-vdW-DF2": 300.0, "r²SCAN+rVV10": 300.0, "optB88-vdW": 325.0, "RPBE": 0.0}, {"member": "Ir(cod)Cp", "note": "With shared crowding, 0 K. The precursor's own deposition leaves 75 K of rev-vdW-DF2's window if its carbon can also become graphite with no barrier. At 300 °C rev-vdW-DF2 favours solid C after Ir(cod)Cp, by 0.90 eV an atom; and IrO2 after O3, by 0.43 eV an atom. The model keeps such atoms on top, for another dose to remove, so a real film may be less pure, or that solid. The precursor's carbon has no sink in the model's main runs, so any that stays shuts the face, and limits the growth by assumption. A lack of deposition by the precursor alone, or a window's upper end, is therefore no sign that it's stable. In the other limit, if its carbon can also become graphite with no barrier, which may be too easy, the precursor alone first goes on depositing at 300 °C in rev-vdW-DF2. Only bare C atoms and chains become graphite, so any other fragments can jam the face, and delay that by over 100 K. IrO2 or IrO3 leaves as fast as its vapour pressure in the model allows at 325 to 650 °C in rev-vdW-DF2; 500 to 650 °C in r²SCAN+rVV10; 350 to 650 °C in optB88-vdW. That rate is an upper bound, and the pressure can be several powers of ten off, so any etching, onset or end of growth there is unsure. At 250 °C in r²SCAN+rVV10 the cycles don't settle, but swing, and their mean is given. Such swings need the model's uniform layer, and may not be real. Up to 400 °C the film is etched as IrO3 in only some functionals (400 °C in rev-vdW-DF2; 400 °C in optB88-vdW; 50 to 400 °C in RPBE), so that may be their error. At 50 °C that gas's vapour pressure is about 1e-21 Pa in rev-vdW-DF2, 1e-30 Pa in r²SCAN+rVV10, 1e-22 Pa in optB88-vdW and 1e2 Pa in RPBE.", "r²SCAN+rVV10": 175.0, "RPBE": 0.0}, {"member": "Ir(hfac)(CO)2", "note": "The precursor's carbon has no sink in the model's main runs, so any that stays shuts the face, and limits the growth by assumption. A lack of deposition by the precursor alone, or a window's upper end, is therefore no sign that it's stable. In the other limit, if its carbon can also become graphite with no barrier, which may be too easy, the precursor alone still stops up to 650 °C in rev-vdW-DF2. Other residues, or fragments that don't reach bare C, can still shut the face, so that is no sign of stability either. IrO2 or IrO3 leaves as fast as its vapour pressure in the model allows at 325 to 650 °C in rev-vdW-DF2; 500 to 650 °C in r²SCAN+rVV10; 350 to 650 °C in optB88-vdW. That rate is an upper bound, and the pressure can be several powers of ten off, so any etching, onset or end of growth there is unsure. Up to 400 °C the film is etched as IrO3 in only some functionals (350 to 400 °C in rev-vdW-DF2; 375 to 400 °C in optB88-vdW; 50 to 400 °C in RPBE), so that may be their error. At 50 °C that gas's vapour pressure is about 1e-21 Pa in rev-vdW-DF2, 1e-30 Pa in r²SCAN+rVV10, 1e-22 Pa in optB88-vdW and 1e2 Pa in RPBE.", "rev-vdW-DF2": 0.0, "r²SCAN+rVV10": 0.0, "optB88-vdW": 0.0, "RPBE": 0.0}, {"member": "IrCp(CO)2", "note": "With shared crowding, 0 K. The precursor's own deposition leaves 175 K of rev-vdW-DF2's window if its carbon can also become graphite with no barrier. At 225 °C rev-vdW-DF2 favours solid C after IrCp(CO)2, by 1.08 eV an atom; and IrO2 after O3, by 0.49 eV an atom. The model keeps such atoms on top, for another dose to remove, so a real film may be less pure, or that solid. As the precursor lands, a ligand already lets go of much of its hold on the metal, so its binding includes that, and its first barriers aren't those of the whole molecule. Whether a search finds such a form is partly chance, and can make similar precursors' binding differ by over 2 eV. The precursor's carbon has no sink in the model's main runs, so any that stays shuts the face, and limits the growth by assumption. A lack of deposition by the precursor alone, or a window's upper end, is therefore no sign that it's stable. In the other limit, if its carbon can also become graphite with no barrier, which may be too easy, the precursor alone first goes on depositing at 250 °C in rev-vdW-DF2. Only bare C atoms and chains become graphite, so any other fragments can jam the face, and delay that by over 100 K. IrO2 or IrO3 leaves as fast as its vapour pressure in the model allows at 325 to 650 °C in rev-vdW-DF2; 500 to 650 °C in r²SCAN+rVV10; 350 to 650 °C in optB88-vdW. That rate is an upper bound, and the pressure can be several powers of ten off, so any etching, onset or end of growth there is unsure. Up to 400 °C the film is etched as IrO3 in only some functionals (400 °C in rev-vdW-DF2; 50 to 400 °C in RPBE), so that may be their error. At 50 °C that gas's vapour pressure is about 1e-21 Pa in rev-vdW-DF2, 1e-30 Pa in r²SCAN+rVV10, 1e-22 Pa in optB88-vdW and 1e2 Pa in RPBE.", "rev-vdW-DF2": 325.0, "r²SCAN+rVV10": 325.0, "optB88-vdW": 350.0, "RPBE": 0.0}]}]}